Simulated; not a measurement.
{"series": "Thermal ALD on Rh(211) with NH3", "what_changes": "the metal's precursor", "about": "These values are gathered from the members' own records, and the series may have further members that aren't given here. A pair of members is compared in the methods that have both. The methods disagree on it if two put it in opposite orders, each by more than any stated margin, and it's otherwise too close to tell if one is within that margin. Signs are counted likewise. A percentage is null where the mean size is within the margin. Agreement between methods doesn't show that they're right.", "quantities": [{"quantity": "the lowest temperature at which the film grows, limited or not, in K", "methods_and_checks": ["Our own mean-field simulations of thermal ALD on one face of the film, every 25 °C from 50 to 650 °C, with rate constants from plane-wave DFT: rev-vdW-DF2's structures and vibrations, and each functional's single points. Doses are 10 Pa of the precursor for 2 s and 100 Pa of each co-reactant for 10 s. optB88-vdW is close kin to rev-vdW-DF2, and RPBE has no dispersion, which can give a molecule a false barrier to landing. The model has only the film's own surface and buries free carbon only where a quantity says so, so it can miss the decomposition that ends a real window. It assumes that by-products never return, so that an uphill cycle can run, that a dose of Si or B limits itself, and that just one layer of a compound film can react in a cycle, and mixes freely. It also assumes that H and a co-reactant's own species don't crowd the precursor's, though in DFT's layers they do. Many windows rest on that, so a note gives rev-vdW-DF2's value with shared crowding where it differs. Each cycle has its own list of steps, whose choice can change a carbon-bearing precursor's growth hundreds of times, and decide whether there is any. A full layer can jam, since a step's products need their whole size in it, which can give a false lack of growth. Growth counts as the film's where it's near its composition, the precursor doesn't go on depositing with its residues, and no one foreign solid stays favoured, with over one atom a nm² of its foreign elements on the face, through all the doses (in unlimited growth, the precursor's) of the last cycle, or of most of the last ones where they swing. One usually is after some dose, so a real film may be impure. Growth doesn't count as self-limited where a longer dose of the precursor, or of a co-reactant with Al or Zn, was found to raise the deposit steeply, to several layers. All four functionals put every checked deposition from a halide, a carbonyl or RuO4 too far uphill, by about half of its enthalpy's mean size, so a lack of growth, or etching, may be false even where they agree. This model missed our pass mark against published processes (70% of each outcome right, and temperatures within 50 K, better than guessing their median and 75% in order). So did an earlier version, whose cases guided its changes. It ran at its own doses, on flat faces, and is fitted to no case, but wasn't built blind to any. Growth counted, self-limited or not, at any temperature that the paper tried, unless one foreign solid stayed favoured. The figures are rev-vdW-DF2's. Its new cases are too few for a pass. Of 6 processes that grew the metal, it grew it in 3, but all of those are just old cases with one more dose. In 6 that grew an oxide or a nitride, it grew no metal, but nothing else either. For 7 precursors, its temperatures of decomposition were a mean 219 K from the published ones (42% of the absolute temperature; +162 K with its sign), or 120 K (23%; +40 K) if their carbon can become graphite, against 85 K for guessing their median. Many of the published ones are only upper bounds, and one is disputed. On the old cases, which are no test of the changes, it grew the metal in 19 of the 24 that did (RPBE in 4, and rev-vdW-DF2 in 2 if every adsorbate crowds every other), and wrongly in 3 of the 11 that didn't. It was off by 78 K (16%; +58 K) in 18 lowest reported temperatures of growth, against 47 K for guessing, and by 267 K (50%; +255 K) in 8 of decomposition, or 126 K (24%; +37 K) with graphite, against 86 K. Temperatures outside 50 to 650 °C count as those ends, and without graphite 9 of the 15 precursors didn't decompose below 650 °C. Most of the processes that grew the metal burn the ligands of Ru, Rh or Ir, and none confirms the model's growth from a chloride, or of a silicide or an aluminide. The model also missed our pass mark on published processes for Co, Cu, Ni, Pt, W and four nitrides, with no silicide or aluminide among them. They were listed beforehand, but the model was then changed after runs on closely related cycles, and a few weren't calculated. In rev-vdW-DF2 it grew the metal in 13 of 15 that did (7 if every adsorbate crowds every other, and 4 in RPBE), though two of those were only a Cu precursor's own decomposition. The count stayed at 13 until more of nitrogen's steps were added, which made it 14, but that came after these results had been seen, so the gain is no test. It grew the metal in just 2 of 12 more that had been set aside as poorer tests. It grew a conducting nitride in 2 of 10 that did, and only from 450 °C. Of 28 that gave an oxide, another nitride or nothing, it wrongly grew the conductor in 11 (4 with that crowding), and nothing in 14. With O₂ or O₃ as the only co-reactant, all 12 processes of Co, Cu, Ni and W really gave oxides, but it gave the metal in 7. It was off by a mean 122 K (23% of the absolute temperature; +89 K with its sign) in 11 lowest reported temperatures of growth, most of all on the nitrides, against 79 K for guessing their median. In 11 temperatures of decomposition, many only bounds and none on Cu or Ni, it was off by 264 K (51%; +264 K), or 135 K (26%; +84 K) with graphite, against 66 K. Those figures count as 650 °C the 2 that didn't grow below that, and the 7 that didn't decompose (1 with graphite)."], "members": [{"member": "Rh(C2H4)2(acac)", "note": "None up to 923 K in RPBE. With shared crowding, 723 K. The cycles already deposit from 573 K in rev-vdW-DF2 (solid C), 573 K in r²SCAN+rVV10 (solid C) and 548 K in optB88-vdW (solid C), and only the favouring of that solid keeps this from counting. How much of it would form wasn't calculated. At 375 °C rev-vdW-DF2 favours solid C after Rh(C2H4)2(acac), by 0.83 eV an atom. The model keeps such atoms on top, for another dose to remove, so a real film may be less pure, or that solid. In the model all sites are alike, and each fragment and top has the best place that was found, so on this face every site can act as the step's edge, and the terraces have no paths of their own. The precursor's carbon has no sink in the model's main runs, so any that stays shuts the face, and limits the growth by assumption. A lack of deposition by the precursor alone, or a window's upper end, is therefore no sign that it's stable. In the other limit, if its carbon can also become graphite with no barrier, which may be too easy, the precursor alone first goes on depositing at 150 °C in rev-vdW-DF2. Only bare C atoms and chains become graphite, so any other fragments can jam the face, and delay that by over 100 K. Near or below the simulated amounts of C*, DFT's layers rebuild the face or react, so their saturation is unsure, and a real face may go on reacting.", "rev-vdW-DF2": 623.0, "r²SCAN+rVV10": 648.0, "optB88-vdW": 623.0}, {"member": "Rh(C2H4)2Cp", "note": "With shared crowding, 923 K. The cycles already deposit from 598 K in rev-vdW-DF2 (solid C), 623 K in r²SCAN+rVV10 (solid C), 598 K in optB88-vdW (solid C) and 548 K in RPBE (solid C), and only the favouring of that solid keeps this from counting. How much of it would form wasn't calculated. At 375 °C rev-vdW-DF2 favours solid C after Rh(C2H4)2Cp, by 0.98 eV an atom. The model keeps such atoms on top, for another dose to remove, so a real film may be less pure, or that solid. In the model all sites are alike, and each fragment and top has the best place that was found, so on this face every site can act as the step's edge, and the terraces have no paths of their own. As the precursor lands, a ligand already lets go of much of its hold on the metal, so its binding includes that, and its first barriers aren't those of the whole molecule. Whether a search finds such a form is partly chance, and can make similar precursors' binding differ by over 2 eV. The precursor's carbon has no sink in the model's main runs, so any that stays shuts the face, and limits the growth by assumption. A lack of deposition by the precursor alone, or a window's upper end, is therefore no sign that it's stable. In the other limit, if its carbon can also become graphite with no barrier, which may be too easy, the precursor alone first goes on depositing at 325 °C in rev-vdW-DF2. Only bare C atoms and chains become graphite, so any other fragments can jam the face, and delay that by over 100 K. At 325 °C in optB88-vdW the cycles don't settle, but swing, and their mean is given. Such swings need the model's uniform layer, and may not be real.", "rev-vdW-DF2": 623.0, "r²SCAN+rVV10": 673.0, "optB88-vdW": 623.0, "RPBE": 573.0}, {"member": "Rh(CH2CHCH2)(CO)2", "note": "None up to 923 K in optB88-vdW. With shared crowding, none. The cycles already deposit from 373 K in rev-vdW-DF2 (solid C), 423 K in r²SCAN+rVV10 (solid C), 373 K in optB88-vdW (solid C) and 423 K in RPBE (solid C), and only the favouring of that solid keeps this from counting. How much of it would form wasn't calculated. At 375 °C rev-vdW-DF2 favours solid C after Rh(CH2CHCH2)(CO)2, by 1.14 eV an atom. The model keeps such atoms on top, for another dose to remove, so a real film may be less pure, or that solid. In the model all sites are alike, and each fragment and top has the best place that was found, so on this face every site can act as the step's edge, and the terraces have no paths of their own. As the precursor lands, a ligand already lets go of much of its hold on the metal, so its binding includes that, and its first barriers aren't those of the whole molecule. Whether a search finds such a form is partly chance, and can make similar precursors' binding differ by over 2 eV. The precursor's carbon has no sink in the model's main runs, so any that stays shuts the face, and limits the growth by assumption. A lack of deposition by the precursor alone, or a window's upper end, is therefore no sign that it's stable. Only bare C atoms and chains become graphite, so any other fragments can jam the face, and delay that by over 100 K.", "rev-vdW-DF2": 623.0, "r²SCAN+rVV10": 673.0, "RPBE": 623.0}, {"member": "Rh(CH2CHCH2)3", "note": "With shared crowding, none. The cycles already deposit from 523 K in rev-vdW-DF2 (solid C), 573 K in r²SCAN+rVV10 (solid C), 523 K in optB88-vdW (solid C) and 573 K in RPBE (solid C), and only the favouring of that solid keeps this from counting. How much of it would form wasn't calculated. At 375 °C rev-vdW-DF2 favours solid C after Rh(CH2CHCH2)3, by 1.08 eV an atom. The model keeps such atoms on top, for another dose to remove, so a real film may be less pure, or that solid. In the model all sites are alike, and each fragment and top has the best place that was found, so on this face every site can act as the step's edge, and the terraces have no paths of their own. As the precursor lands, a ligand already lets go of much of its hold on the metal, so its binding includes that, and its first barriers aren't those of the whole molecule. Whether a search finds such a form is partly chance, and can make similar precursors' binding differ by over 2 eV. The precursor's carbon has no sink in the model's main runs, so any that stays shuts the face, and limits the growth by assumption. A lack of deposition by the precursor alone, or a window's upper end, is therefore no sign that it's stable. In the other limit, if its carbon can also become graphite with no barrier, which may be too easy, the precursor alone first goes on depositing at 225 °C in rev-vdW-DF2. Only bare C atoms and chains become graphite, so any other fragments can jam the face, and delay that by over 100 K.", "rev-vdW-DF2": 623.0, "r²SCAN+rVV10": 673.0, "optB88-vdW": 623.0, "RPBE": 598.0}, {"member": "Rh(CH2CHCHCH2)Cp", "note": "With shared crowding, none. The cycles already deposit from 648 K in r²SCAN+rVV10 (solid C), 623 K in optB88-vdW (solid C) and 573 K in RPBE (solid C), and only the favouring of that solid keeps this from counting. How much of it would form wasn't calculated. At 375 °C rev-vdW-DF2 favours solid C after Rh(CH2CHCHCH2)Cp, by 1.08 eV an atom. The model keeps such atoms on top, for another dose to remove, so a real film may be less pure, or that solid. In the model all sites are alike, and each fragment and top has the best place that was found, so on this face every site can act as the step's edge, and the terraces have no paths of their own. As the precursor lands, a ligand already lets go of much of its hold on the metal, so its binding includes that, and its first barriers aren't those of the whole molecule. Whether a search finds such a form is partly chance, and can make similar precursors' binding differ by over 2 eV. The precursor's carbon has no sink in the model's main runs, so any that stays shuts the face, and limits the growth by assumption. A lack of deposition by the precursor alone, or a window's upper end, is therefore no sign that it's stable. In the other limit, if its carbon can also become graphite with no barrier, which may be too easy, the precursor alone first goes on depositing at 325 °C in rev-vdW-DF2. Only bare C atoms and chains become graphite, so any other fragments can jam the face, and delay that by over 100 K. At 350 °C in optB88-vdW; 325 °C in RPBE the cycles don't settle, but swing, and their mean is given. Such swings need the model's uniform layer, and may not be real.", "rev-vdW-DF2": 623.0, "r²SCAN+rVV10": 673.0, "optB88-vdW": 648.0, "RPBE": 598.0}, {"member": "Rh(EtCp)(chd)", "note": "Perhaps lower in RPBE. With shared crowding, none. The cycles already deposit from 598 K in rev-vdW-DF2 (solid C), 648 K in r²SCAN+rVV10 (solid C) and 598 K in optB88-vdW (solid C), and only the favouring of that solid keeps this from counting. How much of it would form wasn't calculated. At 400 °C rev-vdW-DF2 favours solid C after Rh(EtCp)(chd), by 0.70 eV an atom. The model keeps such atoms on top, for another dose to remove, so a real film may be less pure, or that solid. At 450 to 650 °C in RPBE the deposit rises in step with the precursor's dose, though the precursor alone deposits almost nothing. That run has only the shared steps, and may crowd the precursor's own O, N or Si differently, so either result may be false. In the model all sites are alike, and each fragment and top has the best place that was found, so on this face every site can act as the step's edge, and the terraces have no paths of their own. As the precursor lands, a ligand already lets go of much of its hold on the metal, so its binding includes that, and its first barriers aren't those of the whole molecule. Whether a search finds such a form is partly chance, and can make similar precursors' binding differ by over 2 eV. The precursor's carbon has no sink in the model's main runs, so any that stays shuts the face, and limits the growth by assumption. A lack of deposition by the precursor alone, or a window's upper end, is therefore no sign that it's stable. In the other limit, if its carbon can also become graphite with no barrier, which may be too easy, the precursor alone first goes on depositing at 275 °C in rev-vdW-DF2. Only bare C atoms and chains become graphite, so any other fragments can jam the face, and delay that by over 100 K. Only thresholds tell the two apart, so it may still rise in step with the dose. At 300 °C in rev-vdW-DF2; 375 °C in r²SCAN+rVV10 the cycles don't settle, but swing, and their mean is given. Such swings need the model's uniform layer, and may not be real.", "rev-vdW-DF2": 648.0, "r²SCAN+rVV10": 698.0, "optB88-vdW": 648.0, "RPBE": 323.0}, {"member": "Rh(EtCp)(cod)", "note": "None up to 923 K in RPBE. With shared crowding, 848 K. The cycles already deposit from 598 K in rev-vdW-DF2 (solid C), 648 K in r²SCAN+rVV10 (solid C) and 598 K in optB88-vdW (solid C), and only the favouring of that solid keeps this from counting. How much of it would form wasn't calculated. At 400 °C rev-vdW-DF2 favours solid C after Rh(EtCp)(cod), by 0.73 eV an atom. The model keeps such atoms on top, for another dose to remove, so a real film may be less pure, or that solid. In the model all sites are alike, and each fragment and top has the best place that was found, so on this face every site can act as the step's edge, and the terraces have no paths of their own. As the precursor lands, a ligand already lets go of much of its hold on the metal, so its binding includes that, and its first barriers aren't those of the whole molecule. Whether a search finds such a form is partly chance, and can make similar precursors' binding differ by over 2 eV. The precursor's carbon has no sink in the model's main runs, so any that stays shuts the face, and limits the growth by assumption. A lack of deposition by the precursor alone, or a window's upper end, is therefore no sign that it's stable. In the other limit, if its carbon can also become graphite with no barrier, which may be too easy, the precursor alone first goes on depositing at 275 °C in rev-vdW-DF2. Only bare C atoms and chains become graphite, so any other fragments can jam the face, and delay that by over 100 K. At 350 °C in optB88-vdW the cycles don't settle, but swing, and their mean is given. Such swings need the model's uniform layer, and may not be real.", "rev-vdW-DF2": 648.0, "r²SCAN+rVV10": 673.0, "optB88-vdW": 623.0}, {"member": "Rh(MeCp)(chd)", "note": "With shared crowding, 923 K. The cycles already deposit from 323 K in rev-vdW-DF2 (solid C), 648 K in r²SCAN+rVV10 (solid C) and 323 K in optB88-vdW (solid C), and only the favouring of that solid keeps this from counting. How much of it would form wasn't calculated. At 400 °C rev-vdW-DF2 favours solid C after Rh(MeCp)(chd), by 0.81 eV an atom. The model keeps such atoms on top, for another dose to remove, so a real film may be less pure, or that solid. In the model all sites are alike, and each fragment and top has the best place that was found, so on this face every site can act as the step's edge, and the terraces have no paths of their own. As the precursor lands, a ligand already lets go of much of its hold on the metal, so its binding includes that, and its first barriers aren't those of the whole molecule. Whether a search finds such a form is partly chance, and can make similar precursors' binding differ by over 2 eV. The precursor's carbon has no sink in the model's main runs, so any that stays shuts the face, and limits the growth by assumption. A lack of deposition by the precursor alone, or a window's upper end, is therefore no sign that it's stable. In the other limit, if its carbon can also become graphite with no barrier, which may be too easy, the precursor alone first goes on depositing at 100 °C in rev-vdW-DF2. Only bare C atoms and chains become graphite, so any other fragments can jam the face, and delay that by over 100 K. Only thresholds tell the two apart, so it may still rise in step with the dose.", "rev-vdW-DF2": 648.0, "r²SCAN+rVV10": 673.0, "optB88-vdW": 748.0, "RPBE": 898.0}, {"member": "Rh(acac)(CO)2", "note": "With shared crowding, 898 K. The cycles already deposit from 548 K in rev-vdW-DF2 (solid C), 548 K in r²SCAN+rVV10 (solid C), 498 K in optB88-vdW (solid C) and 548 K in RPBE (solid C), and only the favouring of that solid keeps this from counting. How much of it would form wasn't calculated. At 375 °C rev-vdW-DF2 favours solid C after Rh(acac)(CO)2, by 0.97 eV an atom. The model keeps such atoms on top, for another dose to remove, so a real film may be less pure, or that solid. In the model all sites are alike, and each fragment and top has the best place that was found, so on this face every site can act as the step's edge, and the terraces have no paths of their own. As the precursor lands, a ligand already lets go of much of its hold on the metal, so its binding includes that, and its first barriers aren't those of the whole molecule. Whether a search finds such a form is partly chance, and can make similar precursors' binding differ by over 2 eV. The precursor's carbon has no sink in the model's main runs, so any that stays shuts the face, and limits the growth by assumption. A lack of deposition by the precursor alone, or a window's upper end, is therefore no sign that it's stable. In the other limit, if its carbon can also become graphite with no barrier, which may be too easy, the precursor alone first goes on depositing at 125 °C in rev-vdW-DF2. Only bare C atoms and chains become graphite, so any other fragments can jam the face, and delay that by over 100 K. Near or below the simulated amounts of C*, DFT's layers rebuild the face or react, so their saturation is unsure, and a real face may go on reacting.", "rev-vdW-DF2": 623.0, "r²SCAN+rVV10": 648.0, "optB88-vdW": 623.0, "RPBE": 598.0}, {"member": "Rh(acac)(cod)", "note": "None up to 923 K in RPBE. With shared crowding, 773 K. The cycles already deposit from 598 K in rev-vdW-DF2 (solid C), 648 K in r²SCAN+rVV10 (solid C) and 598 K in optB88-vdW (solid C), and only the favouring of that solid keeps this from counting. How much of it would form wasn't calculated. At 375 °C rev-vdW-DF2 favours solid C after Rh(acac)(cod), by 0.79 eV an atom. The model keeps such atoms on top, for another dose to remove, so a real film may be less pure, or that solid. In the model all sites are alike, and each fragment and top has the best place that was found, so on this face every site can act as the step's edge, and the terraces have no paths of their own. As the precursor lands, a ligand already lets go of much of its hold on the metal, so its binding includes that, and its first barriers aren't those of the whole molecule. Whether a search finds such a form is partly chance, and can make similar precursors' binding differ by over 2 eV. The precursor's carbon has no sink in the model's main runs, so any that stays shuts the face, and limits the growth by assumption. A lack of deposition by the precursor alone, or a window's upper end, is therefore no sign that it's stable. In the other limit, if its carbon can also become graphite with no barrier, which may be too easy, the precursor alone first goes on depositing at 275 °C in rev-vdW-DF2. Only bare C atoms and chains become graphite, so any other fragments can jam the face, and delay that by over 100 K. At 300 °C in rev-vdW-DF2; 325 to 350 °C in r²SCAN+rVV10; 300 to 325 °C in optB88-vdW the cycles don't settle, but swing, and their mean is given. Such swings need the model's uniform layer, and may not be real.", "rev-vdW-DF2": 623.0, "r²SCAN+rVV10": 673.0, "optB88-vdW": 648.0}, {"member": "Rh(acac)3", "note": "None up to 923 K in RPBE. With shared crowding, 648 K. The cycles already deposit from 573 K in rev-vdW-DF2 (solid C), 598 K in r²SCAN+rVV10 (solid C) and 548 K in optB88-vdW (solid C), and only the favouring of that solid keeps this from counting. How much of it would form wasn't calculated. At 375 °C rev-vdW-DF2 favours solid C after Rh(acac)3, by 0.66 eV an atom. The model keeps such atoms on top, for another dose to remove, so a real film may be less pure, or that solid. In the model all sites are alike, and each fragment and top has the best place that was found, so on this face every site can act as the step's edge, and the terraces have no paths of their own. The precursor's carbon has no sink in the model's main runs, so any that stays shuts the face, and limits the growth by assumption. A lack of deposition by the precursor alone, or a window's upper end, is therefore no sign that it's stable. Only bare C atoms and chains become graphite, so any other fragments can jam the face, and delay that by over 100 K. Near or below the simulated amounts of C*, DFT's layers rebuild the face or react, so their saturation is unsure, and a real face may go on reacting.", "rev-vdW-DF2": 623.0, "r²SCAN+rVV10": 648.0, "optB88-vdW": 623.0}, {"member": "Rh(cod)Cp", "note": "None up to 923 K in RPBE. With shared crowding, 923 K. The cycles already deposit from 623 K in rev-vdW-DF2 (solid C) and 623 K in optB88-vdW (solid C), and only the favouring of that solid keeps this from counting. How much of it would form wasn't calculated. At 400 °C rev-vdW-DF2 favours solid C after Rh(cod)Cp, by 1.06 eV an atom. The model keeps such atoms on top, for another dose to remove, so a real film may be less pure, or that solid. In the model all sites are alike, and each fragment and top has the best place that was found, so on this face every site can act as the step's edge, and the terraces have no paths of their own. As the precursor lands, a ligand already lets go of much of its hold on the metal, so its binding includes that, and its first barriers aren't those of the whole molecule. Whether a search finds such a form is partly chance, and can make similar precursors' binding differ by over 2 eV. The precursor's carbon has no sink in the model's main runs, so any that stays shuts the face, and limits the growth by assumption. A lack of deposition by the precursor alone, or a window's upper end, is therefore no sign that it's stable. In the other limit, if its carbon can also become graphite with no barrier, which may be too easy, the precursor alone first goes on depositing at 300 °C in rev-vdW-DF2. Only bare C atoms and chains become graphite, so any other fragments can jam the face, and delay that by over 100 K. At 325 to 350 °C in rev-vdW-DF2; 350 to 400 °C in r²SCAN+rVV10; 325 to 375 °C in optB88-vdW the cycles don't settle, but swing, and their mean is given. Such swings need the model's uniform layer, and may not be real.", "rev-vdW-DF2": 648.0, "r²SCAN+rVV10": 673.0, "optB88-vdW": 648.0}, {"member": "Rh(hfac)(CO)2", "note": "With shared crowding, 648 K. The cycles already deposit from 548 K in rev-vdW-DF2 (solid C), 573 K in r²SCAN+rVV10 (solid C), 523 K in optB88-vdW (solid C) and 473 K in RPBE (solid C), and only the favouring of that solid keeps this from counting. How much of it would form wasn't calculated. At 375 °C rev-vdW-DF2 favours solid C after Rh(hfac)(CO)2, by 0.86 eV an atom. The model keeps such atoms on top, for another dose to remove, so a real film may be less pure, or that solid. In the model all sites are alike, and each fragment and top has the best place that was found, so on this face every site can act as the step's edge, and the terraces have no paths of their own. As the precursor lands, a ligand already lets go of much of its hold on the metal, so its binding includes that, and its first barriers aren't those of the whole molecule. Whether a search finds such a form is partly chance, and can make similar precursors' binding differ by over 2 eV. The precursor's carbon has no sink in the model's main runs, so any that stays shuts the face, and limits the growth by assumption. A lack of deposition by the precursor alone, or a window's upper end, is therefore no sign that it's stable. In the other limit, if its carbon can also become graphite with no barrier, which may be too easy, the precursor alone still stops up to 650 °C in rev-vdW-DF2. Other residues, or fragments that don't reach bare C, can still shut the face, so that is no sign of stability either. At 275 °C in optB88-vdW the cycles don't settle, but swing, and their mean is given. Such swings need the model's uniform layer, and may not be real.", "rev-vdW-DF2": 598.0, "r²SCAN+rVV10": 648.0, "optB88-vdW": 623.0, "RPBE": 523.0}, {"member": "RhCp(CO)2", "note": "With shared crowding, none. The cycles already deposit from 573 K in RPBE (solid C), and only the favouring of that solid keeps this from counting. How much of it would form wasn't calculated. At 400 °C rev-vdW-DF2 favours solid C after RhCp(CO)2, by 1.15 eV an atom. The model keeps such atoms on top, for another dose to remove, so a real film may be less pure, or that solid. In the model all sites are alike, and each fragment and top has the best place that was found, so on this face every site can act as the step's edge, and the terraces have no paths of their own. As the precursor lands, a ligand already lets go of much of its hold on the metal, so its binding includes that, and its first barriers aren't those of the whole molecule. Whether a search finds such a form is partly chance, and can make similar precursors' binding differ by over 2 eV. The precursor's carbon has no sink in the model's main runs, so any that stays shuts the face, and limits the growth by assumption. A lack of deposition by the precursor alone, or a window's upper end, is therefore no sign that it's stable. In the other limit, if its carbon can also become graphite with no barrier, which may be too easy, the precursor alone first goes on depositing at 350 °C in rev-vdW-DF2. Only bare C atoms and chains become graphite, so any other fragments can jam the face, and delay that by over 100 K. At 325 °C in RPBE the cycles don't settle, but swing, and their mean is given. Such swings need the model's uniform layer, and may not be real.", "rev-vdW-DF2": 648.0, "r²SCAN+rVV10": 673.0, "optB88-vdW": 648.0, "RPBE": 623.0}, {"member": "[RhCl(CO)2]2", "note": "Perhaps lower in rev-vdW-DF2 and optB88-vdW. With shared crowding, 448 K. In the model all sites are alike, and each fragment and top has the best place that was found, so on this face every site can act as the step's edge, and the terraces have no paths of their own. The precursor's carbon has no sink in the model's main runs, so any that stays shuts the face, and limits the growth by assumption. A lack of deposition by the precursor alone, or a window's upper end, is therefore no sign that it's stable. Only bare C atoms and chains become graphite, so any other fragments can jam the face, and delay that by over 100 K. RhCl3 (which is assumed to be as volatile as RhI3) leaves as fast as its vapour pressure in the model allows at 475 to 575 °C in rev-vdW-DF2; 550 to 650 °C in r²SCAN+rVV10; 525 to 650 °C in optB88-vdW. That rate is an upper bound, and the pressure can be several powers of ten off, so any etching, onset or end of growth there is unsure.", "rev-vdW-DF2": 323.0, "r²SCAN+rVV10": 348.0, "optB88-vdW": 323.0, "RPBE": 398.0}, {"member": "[RhCl(PF3)2]2", "note": "Perhaps lower in rev-vdW-DF2, r²SCAN+rVV10 and optB88-vdW. With shared crowding, 573 K. In the model all sites are alike, and each fragment and top has the best place that was found, so on this face every site can act as the step's edge, and the terraces have no paths of their own. RhCl3 (which is assumed to be as volatile as RhI3) leaves as fast as its vapour pressure in the model allows at 550 to 625 °C in r²SCAN+rVV10; 525 to 550 °C in optB88-vdW. That rate is an upper bound, and the pressure can be several powers of ten off, so any etching, onset or end of growth there is unsure.", "rev-vdW-DF2": 323.0, "r²SCAN+rVV10": 323.0, "optB88-vdW": 323.0, "RPBE": 423.0}], "agreement": {"margin": 25.0, "all methods but RPBE": {"on_each_member's_sign": {"agree": 16, "disagree": 0}, "on_each_pair's_order": {"agree": 28, "disagree": 0, "too_close_to_tell": 92}}, "all methods": {"on_each_member's_sign": {"agree": 16, "disagree": 0}, "on_each_pair's_order": {"agree": 26, "disagree": 4, "too_close_to_tell": 90}}, "r²SCAN+rVV10 against rev-vdW-DF2": {"on_each_member's_sign": {"agree": 16, "disagree": 0}, "on_each_pair's_order": {"agree": 29, "disagree": 0, "too_close_to_tell": 91}, "mean_difference": 34.4, "mean_absolute_difference_as_percent_of_the_mean_size": 5.8, "mean_absolute_difference_in_changes_between_members_as_percent_of_their_mean_size": 19.4}, "optB88-vdW against rev-vdW-DF2": {"on_each_member's_sign": {"agree": 15, "disagree": 0}, "on_each_pair's_order": {"agree": 27, "disagree": 0, "too_close_to_tell": 78}, "mean_difference": 10.0, "mean_absolute_difference_as_percent_of_the_mean_size": 2.3, "mean_absolute_difference_in_changes_between_members_as_percent_of_their_mean_size": 26.9}, "RPBE against rev-vdW-DF2": {"on_each_member's_sign": {"agree": 11, "disagree": 0}, "on_each_pair's_order": {"agree": 18, "disagree": 3, "too_close_to_tell": 34}, "mean_difference": -11.4, "mean_absolute_difference_as_percent_of_the_mean_size": 15.5, "mean_absolute_difference_in_changes_between_members_as_percent_of_their_mean_size": 130.1}}}, {"quantity": "the lowest temperature at which the precursor by itself goes on depositing its metal, or a carbide, nitride, oxide or phosphide of it, in K", "methods_and_checks": ["Our own mean-field simulations of thermal ALD on one face of the film, every 25 °C from 50 to 650 °C, with rate constants from plane-wave DFT: rev-vdW-DF2's structures and vibrations, and each functional's single points. Doses are 10 Pa of the precursor for 2 s and 100 Pa of each co-reactant for 10 s. optB88-vdW is close kin to rev-vdW-DF2, and RPBE has no dispersion, which can give a molecule a false barrier to landing. The model has only the film's own surface and buries free carbon only where a quantity says so, so it can miss the decomposition that ends a real window. It assumes that by-products never return, so that an uphill cycle can run, that a dose of Si or B limits itself, and that just one layer of a compound film can react in a cycle, and mixes freely. It also assumes that H and a co-reactant's own species don't crowd the precursor's, though in DFT's layers they do. Many windows rest on that, so a note gives rev-vdW-DF2's value with shared crowding where it differs. Each cycle has its own list of steps, whose choice can change a carbon-bearing precursor's growth hundreds of times, and decide whether there is any. A full layer can jam, since a step's products need their whole size in it, which can give a false lack of growth. Growth counts as the film's where it's near its composition, the precursor doesn't go on depositing with its residues, and no one foreign solid stays favoured, with over one atom a nm² of its foreign elements on the face, through all the doses (in unlimited growth, the precursor's) of the last cycle, or of most of the last ones where they swing. One usually is after some dose, so a real film may be impure. Growth doesn't count as self-limited where a longer dose of the precursor, or of a co-reactant with Al or Zn, was found to raise the deposit steeply, to several layers. All four functionals put every checked deposition from a halide, a carbonyl or RuO4 too far uphill, by about half of its enthalpy's mean size, so a lack of growth, or etching, may be false even where they agree. This model missed our pass mark against published processes (70% of each outcome right, and temperatures within 50 K, better than guessing their median and 75% in order). So did an earlier version, whose cases guided its changes. It ran at its own doses, on flat faces, and is fitted to no case, but wasn't built blind to any. Growth counted, self-limited or not, at any temperature that the paper tried, unless one foreign solid stayed favoured. The figures are rev-vdW-DF2's. Its new cases are too few for a pass. Of 6 processes that grew the metal, it grew it in 3, but all of those are just old cases with one more dose. In 6 that grew an oxide or a nitride, it grew no metal, but nothing else either. For 7 precursors, its temperatures of decomposition were a mean 219 K from the published ones (42% of the absolute temperature; +162 K with its sign), or 120 K (23%; +40 K) if their carbon can become graphite, against 85 K for guessing their median. Many of the published ones are only upper bounds, and one is disputed. On the old cases, which are no test of the changes, it grew the metal in 19 of the 24 that did (RPBE in 4, and rev-vdW-DF2 in 2 if every adsorbate crowds every other), and wrongly in 3 of the 11 that didn't. It was off by 78 K (16%; +58 K) in 18 lowest reported temperatures of growth, against 47 K for guessing, and by 267 K (50%; +255 K) in 8 of decomposition, or 126 K (24%; +37 K) with graphite, against 86 K. Temperatures outside 50 to 650 °C count as those ends, and without graphite 9 of the 15 precursors didn't decompose below 650 °C. Most of the processes that grew the metal burn the ligands of Ru, Rh or Ir, and none confirms the model's growth from a chloride, or of a silicide or an aluminide. The model also missed our pass mark on published processes for Co, Cu, Ni, Pt, W and four nitrides, with no silicide or aluminide among them. They were listed beforehand, but the model was then changed after runs on closely related cycles, and a few weren't calculated. In rev-vdW-DF2 it grew the metal in 13 of 15 that did (7 if every adsorbate crowds every other, and 4 in RPBE), though two of those were only a Cu precursor's own decomposition. The count stayed at 13 until more of nitrogen's steps were added, which made it 14, but that came after these results had been seen, so the gain is no test. It grew the metal in just 2 of 12 more that had been set aside as poorer tests. It grew a conducting nitride in 2 of 10 that did, and only from 450 °C. Of 28 that gave an oxide, another nitride or nothing, it wrongly grew the conductor in 11 (4 with that crowding), and nothing in 14. With O₂ or O₃ as the only co-reactant, all 12 processes of Co, Cu, Ni and W really gave oxides, but it gave the metal in 7. It was off by a mean 122 K (23% of the absolute temperature; +89 K with its sign) in 11 lowest reported temperatures of growth, most of all on the nitrides, against 79 K for guessing their median. In 11 temperatures of decomposition, many only bounds and none on Cu or Ni, it was off by 264 K (51%; +264 K), or 135 K (26%; +84 K) with graphite, against 66 K. Those figures count as 650 °C the 2 that didn't grow below that, and the 7 that didn't decompose (1 with graphite)."], "members": [{"member": "Rh(C2H4)2(acac)", "note": "No temperature can be given in rev-vdW-DF2, r²SCAN+rVV10, optB88-vdW and RPBE. In the model all sites are alike, and each fragment and top has the best place that was found, so on this face every site can act as the step's edge, and the terraces have no paths of their own. The precursor's carbon has no sink in the model's main runs, so any that stays shuts the face, and limits the growth by assumption. A lack of deposition by the precursor alone, or a window's upper end, is therefore no sign that it's stable. In the other limit, if its carbon can also become graphite with no barrier, which may be too easy, the precursor alone first goes on depositing at 150 °C in rev-vdW-DF2. Only bare C atoms and chains become graphite, so any other fragments can jam the face, and delay that by over 100 K. Near or below the simulated amounts of C*, DFT's layers rebuild the face or react, so their saturation is unsure, and a real face may go on reacting."}, {"member": "Rh(C2H4)2Cp", "note": "No temperature can be given in rev-vdW-DF2, r²SCAN+rVV10, optB88-vdW and RPBE. In the model all sites are alike, and each fragment and top has the best place that was found, so on this face every site can act as the step's edge, and the terraces have no paths of their own. As the precursor lands, a ligand already lets go of much of its hold on the metal, so its binding includes that, and its first barriers aren't those of the whole molecule. Whether a search finds such a form is partly chance, and can make similar precursors' binding differ by over 2 eV. The precursor's carbon has no sink in the model's main runs, so any that stays shuts the face, and limits the growth by assumption. A lack of deposition by the precursor alone, or a window's upper end, is therefore no sign that it's stable. In the other limit, if its carbon can also become graphite with no barrier, which may be too easy, the precursor alone first goes on depositing at 325 °C in rev-vdW-DF2. Only bare C atoms and chains become graphite, so any other fragments can jam the face, and delay that by over 100 K."}, {"member": "Rh(CH2CHCH2)(CO)2", "note": "With shared crowding, 523 K. In the model all sites are alike, and each fragment and top has the best place that was found, so on this face every site can act as the step's edge, and the terraces have no paths of their own. As the precursor lands, a ligand already lets go of much of its hold on the metal, so its binding includes that, and its first barriers aren't those of the whole molecule. Whether a search finds such a form is partly chance, and can make similar precursors' binding differ by over 2 eV. The precursor's carbon has no sink in the model's main runs, so any that stays shuts the face, and limits the growth by assumption. A lack of deposition by the precursor alone, or a window's upper end, is therefore no sign that it's stable. Only bare C atoms and chains become graphite, so any other fragments can jam the face, and delay that by over 100 K.", "rev-vdW-DF2": 723.0, "r²SCAN+rVV10": 748.0, "optB88-vdW": 548.0, "RPBE": 723.0}, {"member": "Rh(CH2CHCH2)3", "note": "No temperature can be given in rev-vdW-DF2, r²SCAN+rVV10, optB88-vdW and RPBE. With shared crowding, 873 K. In the model all sites are alike, and each fragment and top has the best place that was found, so on this face every site can act as the step's edge, and the terraces have no paths of their own. As the precursor lands, a ligand already lets go of much of its hold on the metal, so its binding includes that, and its first barriers aren't those of the whole molecule. Whether a search finds such a form is partly chance, and can make similar precursors' binding differ by over 2 eV. The precursor's carbon has no sink in the model's main runs, so any that stays shuts the face, and limits the growth by assumption. A lack of deposition by the precursor alone, or a window's upper end, is therefore no sign that it's stable. In the other limit, if its carbon can also become graphite with no barrier, which may be too easy, the precursor alone first goes on depositing at 225 °C in rev-vdW-DF2. Only bare C atoms and chains become graphite, so any other fragments can jam the face, and delay that by over 100 K."}, {"member": "Rh(CH2CHCHCH2)Cp", "note": "No temperature can be given in rev-vdW-DF2, r²SCAN+rVV10, optB88-vdW and RPBE. In the model all sites are alike, and each fragment and top has the best place that was found, so on this face every site can act as the step's edge, and the terraces have no paths of their own. As the precursor lands, a ligand already lets go of much of its hold on the metal, so its binding includes that, and its first barriers aren't those of the whole molecule. Whether a search finds such a form is partly chance, and can make similar precursors' binding differ by over 2 eV. The precursor's carbon has no sink in the model's main runs, so any that stays shuts the face, and limits the growth by assumption. A lack of deposition by the precursor alone, or a window's upper end, is therefore no sign that it's stable. In the other limit, if its carbon can also become graphite with no barrier, which may be too easy, the precursor alone first goes on depositing at 325 °C in rev-vdW-DF2. Only bare C atoms and chains become graphite, so any other fragments can jam the face, and delay that by over 100 K."}, {"member": "Rh(EtCp)(chd)", "note": "No temperature can be given in rev-vdW-DF2, r²SCAN+rVV10 and optB88-vdW. Perhaps lower in RPBE. At 450 to 650 °C in RPBE the deposit rises in step with the precursor's dose, though the precursor alone deposits almost nothing. That run has only the shared steps, and may crowd the precursor's own O, N or Si differently, so either result may be false. In the model all sites are alike, and each fragment and top has the best place that was found, so on this face every site can act as the step's edge, and the terraces have no paths of their own. As the precursor lands, a ligand already lets go of much of its hold on the metal, so its binding includes that, and its first barriers aren't those of the whole molecule. Whether a search finds such a form is partly chance, and can make similar precursors' binding differ by over 2 eV. The precursor's carbon has no sink in the model's main runs, so any that stays shuts the face, and limits the growth by assumption. A lack of deposition by the precursor alone, or a window's upper end, is therefore no sign that it's stable. In the other limit, if its carbon can also become graphite with no barrier, which may be too easy, the precursor alone first goes on depositing at 275 °C in rev-vdW-DF2. Only bare C atoms and chains become graphite, so any other fragments can jam the face, and delay that by over 100 K.", "RPBE": 323.0}, {"member": "Rh(EtCp)(cod)", "note": "No temperature can be given in rev-vdW-DF2, r²SCAN+rVV10, optB88-vdW and RPBE. In the model all sites are alike, and each fragment and top has the best place that was found, so on this face every site can act as the step's edge, and the terraces have no paths of their own. As the precursor lands, a ligand already lets go of much of its hold on the metal, so its binding includes that, and its first barriers aren't those of the whole molecule. Whether a search finds such a form is partly chance, and can make similar precursors' binding differ by over 2 eV. The precursor's carbon has no sink in the model's main runs, so any that stays shuts the face, and limits the growth by assumption. A lack of deposition by the precursor alone, or a window's upper end, is therefore no sign that it's stable. In the other limit, if its carbon can also become graphite with no barrier, which may be too easy, the precursor alone first goes on depositing at 275 °C in rev-vdW-DF2. Only bare C atoms and chains become graphite, so any other fragments can jam the face, and delay that by over 100 K."}, {"member": "Rh(MeCp)(chd)", "note": "No temperature can be given in r²SCAN+rVV10 and RPBE. Perhaps lower in optB88-vdW. With shared crowding, 323 K. In the model all sites are alike, and each fragment and top has the best place that was found, so on this face every site can act as the step's edge, and the terraces have no paths of their own. As the precursor lands, a ligand already lets go of much of its hold on the metal, so its binding includes that, and its first barriers aren't those of the whole molecule. Whether a search finds such a form is partly chance, and can make similar precursors' binding differ by over 2 eV. The precursor's carbon has no sink in the model's main runs, so any that stays shuts the face, and limits the growth by assumption. A lack of deposition by the precursor alone, or a window's upper end, is therefore no sign that it's stable. In the other limit, if its carbon can also become graphite with no barrier, which may be too easy, the precursor alone first goes on depositing at 100 °C in rev-vdW-DF2. Only bare C atoms and chains become graphite, so any other fragments can jam the face, and delay that by over 100 K.", "rev-vdW-DF2": 448.0, "optB88-vdW": 323.0}, {"member": "Rh(acac)(CO)2", "note": "No temperature can be given in rev-vdW-DF2, r²SCAN+rVV10, optB88-vdW and RPBE. In the model all sites are alike, and each fragment and top has the best place that was found, so on this face every site can act as the step's edge, and the terraces have no paths of their own. As the precursor lands, a ligand already lets go of much of its hold on the metal, so its binding includes that, and its first barriers aren't those of the whole molecule. Whether a search finds such a form is partly chance, and can make similar precursors' binding differ by over 2 eV. The precursor's carbon has no sink in the model's main runs, so any that stays shuts the face, and limits the growth by assumption. A lack of deposition by the precursor alone, or a window's upper end, is therefore no sign that it's stable. In the other limit, if its carbon can also become graphite with no barrier, which may be too easy, the precursor alone first goes on depositing at 125 °C in rev-vdW-DF2. Only bare C atoms and chains become graphite, so any other fragments can jam the face, and delay that by over 100 K. Near or below the simulated amounts of C*, DFT's layers rebuild the face or react, so their saturation is unsure, and a real face may go on reacting."}, {"member": "Rh(acac)(cod)", "note": "No temperature can be given in rev-vdW-DF2, r²SCAN+rVV10, optB88-vdW and RPBE. In the model all sites are alike, and each fragment and top has the best place that was found, so on this face every site can act as the step's edge, and the terraces have no paths of their own. As the precursor lands, a ligand already lets go of much of its hold on the metal, so its binding includes that, and its first barriers aren't those of the whole molecule. Whether a search finds such a form is partly chance, and can make similar precursors' binding differ by over 2 eV. The precursor's carbon has no sink in the model's main runs, so any that stays shuts the face, and limits the growth by assumption. A lack of deposition by the precursor alone, or a window's upper end, is therefore no sign that it's stable. In the other limit, if its carbon can also become graphite with no barrier, which may be too easy, the precursor alone first goes on depositing at 275 °C in rev-vdW-DF2. Only bare C atoms and chains become graphite, so any other fragments can jam the face, and delay that by over 100 K."}, {"member": "Rh(acac)3", "note": "No temperature can be given in rev-vdW-DF2, r²SCAN+rVV10, optB88-vdW and RPBE. In the model all sites are alike, and each fragment and top has the best place that was found, so on this face every site can act as the step's edge, and the terraces have no paths of their own. The precursor's carbon has no sink in the model's main runs, so any that stays shuts the face, and limits the growth by assumption. A lack of deposition by the precursor alone, or a window's upper end, is therefore no sign that it's stable. Only bare C atoms and chains become graphite, so any other fragments can jam the face, and delay that by over 100 K. Near or below the simulated amounts of C*, DFT's layers rebuild the face or react, so their saturation is unsure, and a real face may go on reacting."}, {"member": "Rh(cod)Cp", "note": "No temperature can be given in rev-vdW-DF2, r²SCAN+rVV10, optB88-vdW and RPBE. In the model all sites are alike, and each fragment and top has the best place that was found, so on this face every site can act as the step's edge, and the terraces have no paths of their own. As the precursor lands, a ligand already lets go of much of its hold on the metal, so its binding includes that, and its first barriers aren't those of the whole molecule. Whether a search finds such a form is partly chance, and can make similar precursors' binding differ by over 2 eV. The precursor's carbon has no sink in the model's main runs, so any that stays shuts the face, and limits the growth by assumption. A lack of deposition by the precursor alone, or a window's upper end, is therefore no sign that it's stable. In the other limit, if its carbon can also become graphite with no barrier, which may be too easy, the precursor alone first goes on depositing at 300 °C in rev-vdW-DF2. Only bare C atoms and chains become graphite, so any other fragments can jam the face, and delay that by over 100 K."}, {"member": "Rh(hfac)(CO)2", "note": "No temperature can be given in rev-vdW-DF2, r²SCAN+rVV10, optB88-vdW and RPBE. In the model all sites are alike, and each fragment and top has the best place that was found, so on this face every site can act as the step's edge, and the terraces have no paths of their own. As the precursor lands, a ligand already lets go of much of its hold on the metal, so its binding includes that, and its first barriers aren't those of the whole molecule. Whether a search finds such a form is partly chance, and can make similar precursors' binding differ by over 2 eV. The precursor's carbon has no sink in the model's main runs, so any that stays shuts the face, and limits the growth by assumption. A lack of deposition by the precursor alone, or a window's upper end, is therefore no sign that it's stable. In the other limit, if its carbon can also become graphite with no barrier, which may be too easy, the precursor alone still stops up to 650 °C in rev-vdW-DF2. Other residues, or fragments that don't reach bare C, can still shut the face, so that is no sign of stability either."}, {"member": "RhCp(CO)2", "note": "No temperature can be given in rev-vdW-DF2, r²SCAN+rVV10, optB88-vdW and RPBE. With shared crowding, 698 K. In the model all sites are alike, and each fragment and top has the best place that was found, so on this face every site can act as the step's edge, and the terraces have no paths of their own. As the precursor lands, a ligand already lets go of much of its hold on the metal, so its binding includes that, and its first barriers aren't those of the whole molecule. Whether a search finds such a form is partly chance, and can make similar precursors' binding differ by over 2 eV. The precursor's carbon has no sink in the model's main runs, so any that stays shuts the face, and limits the growth by assumption. A lack of deposition by the precursor alone, or a window's upper end, is therefore no sign that it's stable. In the other limit, if its carbon can also become graphite with no barrier, which may be too easy, the precursor alone first goes on depositing at 350 °C in rev-vdW-DF2. Only bare C atoms and chains become graphite, so any other fragments can jam the face, and delay that by over 100 K."}, {"member": "[RhCl(CO)2]2", "note": "In the model all sites are alike, and each fragment and top has the best place that was found, so on this face every site can act as the step's edge, and the terraces have no paths of their own. The precursor's carbon has no sink in the model's main runs, so any that stays shuts the face, and limits the growth by assumption. A lack of deposition by the precursor alone, or a window's upper end, is therefore no sign that it's stable. Only bare C atoms and chains become graphite, so any other fragments can jam the face, and delay that by over 100 K. RhCl3 (which is assumed to be as volatile as RhI3) leaves as fast as its vapour pressure in the model allows at 475 to 575 °C in rev-vdW-DF2; 550 to 650 °C in r²SCAN+rVV10; 525 to 650 °C in optB88-vdW. That rate is an upper bound, and the pressure can be several powers of ten off, so any etching, onset or end of growth there is unsure.", "rev-vdW-DF2": 448.0, "r²SCAN+rVV10": 498.0, "optB88-vdW": 473.0, "RPBE": 423.0}, {"member": "[RhCl(PF3)2]2", "note": "In the model all sites are alike, and each fragment and top has the best place that was found, so on this face every site can act as the step's edge, and the terraces have no paths of their own. RhCl3 (which is assumed to be as volatile as RhI3) leaves as fast as its vapour pressure in the model allows at 550 to 625 °C in r²SCAN+rVV10; 525 to 550 °C in optB88-vdW. That rate is an upper bound, and the pressure can be several powers of ten off, so any etching, onset or end of growth there is unsure.", "rev-vdW-DF2": 573.0, "r²SCAN+rVV10": 648.0, "optB88-vdW": 573.0, "RPBE": 523.0}], "agreement": {"margin": 25.0, "all methods but RPBE": {"on_each_member's_sign": {"agree": 4, "disagree": 0}, "on_each_pair's_order": {"agree": 4, "disagree": 0, "too_close_to_tell": 2}}, "all methods": {"on_each_member's_sign": {"agree": 4, "disagree": 0}, "on_each_pair's_order": {"agree": 4, "disagree": 0, "too_close_to_tell": 2}}, "optB88-vdW against rev-vdW-DF2": {"on_each_member's_sign": {"agree": 4, "disagree": 0}, "on_each_pair's_order": {"agree": 4, "disagree": 0, "too_close_to_tell": 2}, "mean_difference": -68.8, "mean_absolute_difference_as_percent_of_the_mean_size": 14.8, "mean_absolute_difference_in_changes_between_members_as_percent_of_their_mean_size": 76.3}, "r²SCAN+rVV10 against rev-vdW-DF2": {"on_each_member's_sign": {"agree": 3, "disagree": 0}, "on_each_pair's_order": {"agree": 3, "disagree": 0}, "mean_difference": 50.0, "mean_absolute_difference_as_percent_of_the_mean_size": 8.6, "mean_absolute_difference_in_changes_between_members_as_percent_of_their_mean_size": 18.2}, "RPBE against rev-vdW-DF2": {"on_each_member's_sign": {"agree": 3, "disagree": 0}, "on_each_pair's_order": {"agree": 3, "disagree": 0}, "mean_difference": -25.0, "mean_absolute_difference_as_percent_of_the_mean_size": 4.3, "mean_absolute_difference_in_changes_between_members_as_percent_of_their_mean_size": 18.2}}}, {"quantity": "the lowest temperature at which one dose of the precursor by itself leaves a C atom a nm² in broken ligands, in K", "methods_and_checks": ["Our own mean-field simulations of thermal ALD on one face of the film, every 25 °C from 50 to 650 °C, with rate constants from plane-wave DFT: rev-vdW-DF2's structures and vibrations, and each functional's single points. Doses are 10 Pa of the precursor for 2 s and 100 Pa of each co-reactant for 10 s. optB88-vdW is close kin to rev-vdW-DF2, and RPBE has no dispersion, which can give a molecule a false barrier to landing. The model has only the film's own surface and buries free carbon only where a quantity says so, so it can miss the decomposition that ends a real window. It assumes that by-products never return, so that an uphill cycle can run, that a dose of Si or B limits itself, and that just one layer of a compound film can react in a cycle, and mixes freely. It also assumes that H and a co-reactant's own species don't crowd the precursor's, though in DFT's layers they do. Many windows rest on that, so a note gives rev-vdW-DF2's value with shared crowding where it differs. Each cycle has its own list of steps, whose choice can change a carbon-bearing precursor's growth hundreds of times, and decide whether there is any. A full layer can jam, since a step's products need their whole size in it, which can give a false lack of growth. Growth counts as the film's where it's near its composition, the precursor doesn't go on depositing with its residues, and no one foreign solid stays favoured, with over one atom a nm² of its foreign elements on the face, through all the doses (in unlimited growth, the precursor's) of the last cycle, or of most of the last ones where they swing. One usually is after some dose, so a real film may be impure. Growth doesn't count as self-limited where a longer dose of the precursor, or of a co-reactant with Al or Zn, was found to raise the deposit steeply, to several layers. All four functionals put every checked deposition from a halide, a carbonyl or RuO4 too far uphill, by about half of its enthalpy's mean size, so a lack of growth, or etching, may be false even where they agree. This model missed our pass mark against published processes (70% of each outcome right, and temperatures within 50 K, better than guessing their median and 75% in order). So did an earlier version, whose cases guided its changes. It ran at its own doses, on flat faces, and is fitted to no case, but wasn't built blind to any. Growth counted, self-limited or not, at any temperature that the paper tried, unless one foreign solid stayed favoured. The figures are rev-vdW-DF2's. Its new cases are too few for a pass. Of 6 processes that grew the metal, it grew it in 3, but all of those are just old cases with one more dose. In 6 that grew an oxide or a nitride, it grew no metal, but nothing else either. For 7 precursors, its temperatures of decomposition were a mean 219 K from the published ones (42% of the absolute temperature; +162 K with its sign), or 120 K (23%; +40 K) if their carbon can become graphite, against 85 K for guessing their median. Many of the published ones are only upper bounds, and one is disputed. On the old cases, which are no test of the changes, it grew the metal in 19 of the 24 that did (RPBE in 4, and rev-vdW-DF2 in 2 if every adsorbate crowds every other), and wrongly in 3 of the 11 that didn't. It was off by 78 K (16%; +58 K) in 18 lowest reported temperatures of growth, against 47 K for guessing, and by 267 K (50%; +255 K) in 8 of decomposition, or 126 K (24%; +37 K) with graphite, against 86 K. Temperatures outside 50 to 650 °C count as those ends, and without graphite 9 of the 15 precursors didn't decompose below 650 °C. Most of the processes that grew the metal burn the ligands of Ru, Rh or Ir, and none confirms the model's growth from a chloride, or of a silicide or an aluminide. The model also missed our pass mark on published processes for Co, Cu, Ni, Pt, W and four nitrides, with no silicide or aluminide among them. They were listed beforehand, but the model was then changed after runs on closely related cycles, and a few weren't calculated. In rev-vdW-DF2 it grew the metal in 13 of 15 that did (7 if every adsorbate crowds every other, and 4 in RPBE), though two of those were only a Cu precursor's own decomposition. The count stayed at 13 until more of nitrogen's steps were added, which made it 14, but that came after these results had been seen, so the gain is no test. It grew the metal in just 2 of 12 more that had been set aside as poorer tests. It grew a conducting nitride in 2 of 10 that did, and only from 450 °C. Of 28 that gave an oxide, another nitride or nothing, it wrongly grew the conductor in 11 (4 with that crowding), and nothing in 14. With O₂ or O₃ as the only co-reactant, all 12 processes of Co, Cu, Ni and W really gave oxides, but it gave the metal in 7. It was off by a mean 122 K (23% of the absolute temperature; +89 K with its sign) in 11 lowest reported temperatures of growth, most of all on the nitrides, against 79 K for guessing their median. In 11 temperatures of decomposition, many only bounds and none on Cu or Ni, it was off by 264 K (51%; +264 K), or 135 K (26%; +84 K) with graphite, against 66 K. Those figures count as 650 °C the 2 that didn't grow below that, and the 7 that didn't decompose (1 with graphite)."], "members": [{"member": "Rh(C2H4)2(acac)", "note": "None up to 923 K in RPBE. Perhaps lower in rev-vdW-DF2, r²SCAN+rVV10 and optB88-vdW. In the model all sites are alike, and each fragment and top has the best place that was found, so on this face every site can act as the step's edge, and the terraces have no paths of their own. The precursor's carbon has no sink in the model's main runs, so any that stays shuts the face, and limits the growth by assumption. A lack of deposition by the precursor alone, or a window's upper end, is therefore no sign that it's stable. In the other limit, if its carbon can also become graphite with no barrier, which may be too easy, the precursor alone first goes on depositing at 150 °C in rev-vdW-DF2. Only bare C atoms and chains become graphite, so any other fragments can jam the face, and delay that by over 100 K. Near or below the simulated amounts of C*, DFT's layers rebuild the face or react, so their saturation is unsure, and a real face may go on reacting.", "rev-vdW-DF2": 323.0, "r²SCAN+rVV10": 323.0, "optB88-vdW": 323.0}, {"member": "Rh(C2H4)2Cp", "note": "Perhaps lower in rev-vdW-DF2, r²SCAN+rVV10, optB88-vdW and RPBE. In the model all sites are alike, and each fragment and top has the best place that was found, so on this face every site can act as the step's edge, and the terraces have no paths of their own. As the precursor lands, a ligand already lets go of much of its hold on the metal, so its binding includes that, and its first barriers aren't those of the whole molecule. Whether a search finds such a form is partly chance, and can make similar precursors' binding differ by over 2 eV. The precursor's carbon has no sink in the model's main runs, so any that stays shuts the face, and limits the growth by assumption. A lack of deposition by the precursor alone, or a window's upper end, is therefore no sign that it's stable. In the other limit, if its carbon can also become graphite with no barrier, which may be too easy, the precursor alone first goes on depositing at 325 °C in rev-vdW-DF2. Only bare C atoms and chains become graphite, so any other fragments can jam the face, and delay that by over 100 K.", "rev-vdW-DF2": 323.0, "r²SCAN+rVV10": 323.0, "optB88-vdW": 323.0, "RPBE": 323.0}, {"member": "Rh(CH2CHCH2)(CO)2", "note": "Perhaps lower in rev-vdW-DF2, r²SCAN+rVV10, optB88-vdW and RPBE. In the model all sites are alike, and each fragment and top has the best place that was found, so on this face every site can act as the step's edge, and the terraces have no paths of their own. As the precursor lands, a ligand already lets go of much of its hold on the metal, so its binding includes that, and its first barriers aren't those of the whole molecule. Whether a search finds such a form is partly chance, and can make similar precursors' binding differ by over 2 eV. The precursor's carbon has no sink in the model's main runs, so any that stays shuts the face, and limits the growth by assumption. A lack of deposition by the precursor alone, or a window's upper end, is therefore no sign that it's stable. Only bare C atoms and chains become graphite, so any other fragments can jam the face, and delay that by over 100 K.", "rev-vdW-DF2": 323.0, "r²SCAN+rVV10": 323.0, "optB88-vdW": 323.0, "RPBE": 323.0}, {"member": "Rh(CH2CHCH2)3", "note": "Perhaps lower in rev-vdW-DF2, r²SCAN+rVV10, optB88-vdW and RPBE. In the model all sites are alike, and each fragment and top has the best place that was found, so on this face every site can act as the step's edge, and the terraces have no paths of their own. As the precursor lands, a ligand already lets go of much of its hold on the metal, so its binding includes that, and its first barriers aren't those of the whole molecule. Whether a search finds such a form is partly chance, and can make similar precursors' binding differ by over 2 eV. The precursor's carbon has no sink in the model's main runs, so any that stays shuts the face, and limits the growth by assumption. A lack of deposition by the precursor alone, or a window's upper end, is therefore no sign that it's stable. In the other limit, if its carbon can also become graphite with no barrier, which may be too easy, the precursor alone first goes on depositing at 225 °C in rev-vdW-DF2. Only bare C atoms and chains become graphite, so any other fragments can jam the face, and delay that by over 100 K.", "rev-vdW-DF2": 323.0, "r²SCAN+rVV10": 323.0, "optB88-vdW": 323.0, "RPBE": 323.0}, {"member": "Rh(CH2CHCHCH2)Cp", "note": "Perhaps lower in rev-vdW-DF2, r²SCAN+rVV10 and optB88-vdW. In the model all sites are alike, and each fragment and top has the best place that was found, so on this face every site can act as the step's edge, and the terraces have no paths of their own. As the precursor lands, a ligand already lets go of much of its hold on the metal, so its binding includes that, and its first barriers aren't those of the whole molecule. Whether a search finds such a form is partly chance, and can make similar precursors' binding differ by over 2 eV. The precursor's carbon has no sink in the model's main runs, so any that stays shuts the face, and limits the growth by assumption. A lack of deposition by the precursor alone, or a window's upper end, is therefore no sign that it's stable. In the other limit, if its carbon can also become graphite with no barrier, which may be too easy, the precursor alone first goes on depositing at 325 °C in rev-vdW-DF2. Only bare C atoms and chains become graphite, so any other fragments can jam the face, and delay that by over 100 K.", "rev-vdW-DF2": 323.0, "r²SCAN+rVV10": 323.0, "optB88-vdW": 323.0, "RPBE": 348.0}, {"member": "Rh(EtCp)(chd)", "note": "Perhaps lower in rev-vdW-DF2, r²SCAN+rVV10, optB88-vdW and RPBE. At 450 to 650 °C in RPBE the deposit rises in step with the precursor's dose, though the precursor alone deposits almost nothing. That run has only the shared steps, and may crowd the precursor's own O, N or Si differently, so either result may be false. In the model all sites are alike, and each fragment and top has the best place that was found, so on this face every site can act as the step's edge, and the terraces have no paths of their own. As the precursor lands, a ligand already lets go of much of its hold on the metal, so its binding includes that, and its first barriers aren't those of the whole molecule. Whether a search finds such a form is partly chance, and can make similar precursors' binding differ by over 2 eV. The precursor's carbon has no sink in the model's main runs, so any that stays shuts the face, and limits the growth by assumption. A lack of deposition by the precursor alone, or a window's upper end, is therefore no sign that it's stable. In the other limit, if its carbon can also become graphite with no barrier, which may be too easy, the precursor alone first goes on depositing at 275 °C in rev-vdW-DF2. Only bare C atoms and chains become graphite, so any other fragments can jam the face, and delay that by over 100 K.", "rev-vdW-DF2": 323.0, "r²SCAN+rVV10": 323.0, "optB88-vdW": 323.0, "RPBE": 323.0}, {"member": "Rh(EtCp)(cod)", "note": "None up to 923 K in RPBE. Perhaps lower in rev-vdW-DF2, r²SCAN+rVV10 and optB88-vdW. In the model all sites are alike, and each fragment and top has the best place that was found, so on this face every site can act as the step's edge, and the terraces have no paths of their own. As the precursor lands, a ligand already lets go of much of its hold on the metal, so its binding includes that, and its first barriers aren't those of the whole molecule. Whether a search finds such a form is partly chance, and can make similar precursors' binding differ by over 2 eV. The precursor's carbon has no sink in the model's main runs, so any that stays shuts the face, and limits the growth by assumption. A lack of deposition by the precursor alone, or a window's upper end, is therefore no sign that it's stable. In the other limit, if its carbon can also become graphite with no barrier, which may be too easy, the precursor alone first goes on depositing at 275 °C in rev-vdW-DF2. Only bare C atoms and chains become graphite, so any other fragments can jam the face, and delay that by over 100 K.", "rev-vdW-DF2": 323.0, "r²SCAN+rVV10": 323.0, "optB88-vdW": 323.0}, {"member": "Rh(MeCp)(chd)", "note": "Perhaps lower in rev-vdW-DF2, r²SCAN+rVV10, optB88-vdW and RPBE. In the model all sites are alike, and each fragment and top has the best place that was found, so on this face every site can act as the step's edge, and the terraces have no paths of their own. As the precursor lands, a ligand already lets go of much of its hold on the metal, so its binding includes that, and its first barriers aren't those of the whole molecule. Whether a search finds such a form is partly chance, and can make similar precursors' binding differ by over 2 eV. The precursor's carbon has no sink in the model's main runs, so any that stays shuts the face, and limits the growth by assumption. A lack of deposition by the precursor alone, or a window's upper end, is therefore no sign that it's stable. In the other limit, if its carbon can also become graphite with no barrier, which may be too easy, the precursor alone first goes on depositing at 100 °C in rev-vdW-DF2. Only bare C atoms and chains become graphite, so any other fragments can jam the face, and delay that by over 100 K.", "rev-vdW-DF2": 323.0, "r²SCAN+rVV10": 323.0, "optB88-vdW": 323.0, "RPBE": 323.0}, {"member": "Rh(acac)(CO)2", "note": "Perhaps lower in rev-vdW-DF2, r²SCAN+rVV10, optB88-vdW and RPBE. In the model all sites are alike, and each fragment and top has the best place that was found, so on this face every site can act as the step's edge, and the terraces have no paths of their own. As the precursor lands, a ligand already lets go of much of its hold on the metal, so its binding includes that, and its first barriers aren't those of the whole molecule. Whether a search finds such a form is partly chance, and can make similar precursors' binding differ by over 2 eV. The precursor's carbon has no sink in the model's main runs, so any that stays shuts the face, and limits the growth by assumption. A lack of deposition by the precursor alone, or a window's upper end, is therefore no sign that it's stable. In the other limit, if its carbon can also become graphite with no barrier, which may be too easy, the precursor alone first goes on depositing at 125 °C in rev-vdW-DF2. Only bare C atoms and chains become graphite, so any other fragments can jam the face, and delay that by over 100 K. Near or below the simulated amounts of C*, DFT's layers rebuild the face or react, so their saturation is unsure, and a real face may go on reacting.", "rev-vdW-DF2": 323.0, "r²SCAN+rVV10": 323.0, "optB88-vdW": 323.0, "RPBE": 323.0}, {"member": "Rh(acac)(cod)", "note": "Perhaps lower in rev-vdW-DF2, r²SCAN+rVV10, optB88-vdW and RPBE. In the model all sites are alike, and each fragment and top has the best place that was found, so on this face every site can act as the step's edge, and the terraces have no paths of their own. As the precursor lands, a ligand already lets go of much of its hold on the metal, so its binding includes that, and its first barriers aren't those of the whole molecule. Whether a search finds such a form is partly chance, and can make similar precursors' binding differ by over 2 eV. The precursor's carbon has no sink in the model's main runs, so any that stays shuts the face, and limits the growth by assumption. A lack of deposition by the precursor alone, or a window's upper end, is therefore no sign that it's stable. In the other limit, if its carbon can also become graphite with no barrier, which may be too easy, the precursor alone first goes on depositing at 275 °C in rev-vdW-DF2. Only bare C atoms and chains become graphite, so any other fragments can jam the face, and delay that by over 100 K.", "rev-vdW-DF2": 323.0, "r²SCAN+rVV10": 323.0, "optB88-vdW": 323.0, "RPBE": 323.0}, {"member": "Rh(acac)3", "note": "None up to 923 K in RPBE. Perhaps lower in rev-vdW-DF2, r²SCAN+rVV10 and optB88-vdW. In the model all sites are alike, and each fragment and top has the best place that was found, so on this face every site can act as the step's edge, and the terraces have no paths of their own. The precursor's carbon has no sink in the model's main runs, so any that stays shuts the face, and limits the growth by assumption. A lack of deposition by the precursor alone, or a window's upper end, is therefore no sign that it's stable. Only bare C atoms and chains become graphite, so any other fragments can jam the face, and delay that by over 100 K. Near or below the simulated amounts of C*, DFT's layers rebuild the face or react, so their saturation is unsure, and a real face may go on reacting.", "rev-vdW-DF2": 323.0, "r²SCAN+rVV10": 323.0, "optB88-vdW": 323.0}, {"member": "Rh(cod)Cp", "note": "None up to 923 K in RPBE. Perhaps lower in rev-vdW-DF2, r²SCAN+rVV10 and optB88-vdW. In the model all sites are alike, and each fragment and top has the best place that was found, so on this face every site can act as the step's edge, and the terraces have no paths of their own. As the precursor lands, a ligand already lets go of much of its hold on the metal, so its binding includes that, and its first barriers aren't those of the whole molecule. Whether a search finds such a form is partly chance, and can make similar precursors' binding differ by over 2 eV. The precursor's carbon has no sink in the model's main runs, so any that stays shuts the face, and limits the growth by assumption. A lack of deposition by the precursor alone, or a window's upper end, is therefore no sign that it's stable. In the other limit, if its carbon can also become graphite with no barrier, which may be too easy, the precursor alone first goes on depositing at 300 °C in rev-vdW-DF2. Only bare C atoms and chains become graphite, so any other fragments can jam the face, and delay that by over 100 K.", "rev-vdW-DF2": 323.0, "r²SCAN+rVV10": 323.0, "optB88-vdW": 323.0}, {"member": "Rh(hfac)(CO)2", "note": "Perhaps lower in rev-vdW-DF2, r²SCAN+rVV10, optB88-vdW and RPBE. In the model all sites are alike, and each fragment and top has the best place that was found, so on this face every site can act as the step's edge, and the terraces have no paths of their own. As the precursor lands, a ligand already lets go of much of its hold on the metal, so its binding includes that, and its first barriers aren't those of the whole molecule. Whether a search finds such a form is partly chance, and can make similar precursors' binding differ by over 2 eV. The precursor's carbon has no sink in the model's main runs, so any that stays shuts the face, and limits the growth by assumption. A lack of deposition by the precursor alone, or a window's upper end, is therefore no sign that it's stable. In the other limit, if its carbon can also become graphite with no barrier, which may be too easy, the precursor alone still stops up to 650 °C in rev-vdW-DF2. Other residues, or fragments that don't reach bare C, can still shut the face, so that is no sign of stability either.", "rev-vdW-DF2": 323.0, "r²SCAN+rVV10": 323.0, "optB88-vdW": 323.0, "RPBE": 323.0}, {"member": "RhCp(CO)2", "note": "Perhaps lower in rev-vdW-DF2, r²SCAN+rVV10 and optB88-vdW. In the model all sites are alike, and each fragment and top has the best place that was found, so on this face every site can act as the step's edge, and the terraces have no paths of their own. As the precursor lands, a ligand already lets go of much of its hold on the metal, so its binding includes that, and its first barriers aren't those of the whole molecule. Whether a search finds such a form is partly chance, and can make similar precursors' binding differ by over 2 eV. The precursor's carbon has no sink in the model's main runs, so any that stays shuts the face, and limits the growth by assumption. A lack of deposition by the precursor alone, or a window's upper end, is therefore no sign that it's stable. In the other limit, if its carbon can also become graphite with no barrier, which may be too easy, the precursor alone first goes on depositing at 350 °C in rev-vdW-DF2. Only bare C atoms and chains become graphite, so any other fragments can jam the face, and delay that by over 100 K.", "rev-vdW-DF2": 323.0, "r²SCAN+rVV10": 323.0, "optB88-vdW": 323.0, "RPBE": 373.0}, {"member": "[RhCl(CO)2]2", "note": "None up to 923 K in rev-vdW-DF2, r²SCAN+rVV10, optB88-vdW and RPBE. In the model all sites are alike, and each fragment and top has the best place that was found, so on this face every site can act as the step's edge, and the terraces have no paths of their own. The precursor's carbon has no sink in the model's main runs, so any that stays shuts the face, and limits the growth by assumption. A lack of deposition by the precursor alone, or a window's upper end, is therefore no sign that it's stable. Only bare C atoms and chains become graphite, so any other fragments can jam the face, and delay that by over 100 K. RhCl3 (which is assumed to be as volatile as RhI3) leaves as fast as its vapour pressure in the model allows at 475 to 575 °C in rev-vdW-DF2; 550 to 650 °C in r²SCAN+rVV10; 525 to 650 °C in optB88-vdW. That rate is an upper bound, and the pressure can be several powers of ten off, so any etching, onset or end of growth there is unsure."}], "agreement": {"margin": 25.0, "all methods but RPBE": {"on_each_member's_sign": {"agree": 14, "disagree": 0}, "on_each_pair's_order": {"agree": 0, "disagree": 0, "too_close_to_tell": 91}}, "all methods": {"on_each_member's_sign": {"agree": 14, "disagree": 0}, "on_each_pair's_order": {"agree": 0, "disagree": 0, "too_close_to_tell": 91}}, "r²SCAN+rVV10 against rev-vdW-DF2": {"on_each_member's_sign": {"agree": 14, "disagree": 0}, "on_each_pair's_order": {"agree": 0, "disagree": 0, "too_close_to_tell": 91}, "mean_difference": 0.0, "mean_absolute_difference_as_percent_of_the_mean_size": 0.0, "mean_absolute_difference_in_changes_between_members_as_percent_of_their_mean_size": null}, "optB88-vdW against rev-vdW-DF2": {"on_each_member's_sign": {"agree": 14, "disagree": 0}, "on_each_pair's_order": {"agree": 0, "disagree": 0, "too_close_to_tell": 91}, "mean_difference": 0.0, "mean_absolute_difference_as_percent_of_the_mean_size": 0.0, "mean_absolute_difference_in_changes_between_members_as_percent_of_their_mean_size": null}, "RPBE against rev-vdW-DF2": {"on_each_member's_sign": {"agree": 10, "disagree": 0}, "on_each_pair's_order": {"agree": 0, "disagree": 0, "too_close_to_tell": 45}, "mean_difference": 7.5, "mean_absolute_difference_as_percent_of_the_mean_size": 2.3, "mean_absolute_difference_in_changes_between_members_as_percent_of_their_mean_size": null}}}, {"quantity": "the lowest temperature at which the precursor by itself goes on depositing if its carbon can also become graphite with no barrier, in K", "methods_and_checks": ["Our own mean-field simulations of thermal ALD on one face of the film, every 25 °C from 50 to 650 °C, with rate constants from plane-wave DFT: rev-vdW-DF2's structures and vibrations, and each functional's single points. Doses are 10 Pa of the precursor for 2 s and 100 Pa of each co-reactant for 10 s. optB88-vdW is close kin to rev-vdW-DF2, and RPBE has no dispersion, which can give a molecule a false barrier to landing. The model has only the film's own surface and buries free carbon only where a quantity says so, so it can miss the decomposition that ends a real window. It assumes that by-products never return, so that an uphill cycle can run, that a dose of Si or B limits itself, and that just one layer of a compound film can react in a cycle, and mixes freely. It also assumes that H and a co-reactant's own species don't crowd the precursor's, though in DFT's layers they do. Many windows rest on that, so a note gives rev-vdW-DF2's value with shared crowding where it differs. Each cycle has its own list of steps, whose choice can change a carbon-bearing precursor's growth hundreds of times, and decide whether there is any. A full layer can jam, since a step's products need their whole size in it, which can give a false lack of growth. Growth counts as the film's where it's near its composition, the precursor doesn't go on depositing with its residues, and no one foreign solid stays favoured, with over one atom a nm² of its foreign elements on the face, through all the doses (in unlimited growth, the precursor's) of the last cycle, or of most of the last ones where they swing. One usually is after some dose, so a real film may be impure. Growth doesn't count as self-limited where a longer dose of the precursor, or of a co-reactant with Al or Zn, was found to raise the deposit steeply, to several layers. All four functionals put every checked deposition from a halide, a carbonyl or RuO4 too far uphill, by about half of its enthalpy's mean size, so a lack of growth, or etching, may be false even where they agree. This model missed our pass mark against published processes (70% of each outcome right, and temperatures within 50 K, better than guessing their median and 75% in order). So did an earlier version, whose cases guided its changes. It ran at its own doses, on flat faces, and is fitted to no case, but wasn't built blind to any. Growth counted, self-limited or not, at any temperature that the paper tried, unless one foreign solid stayed favoured. The figures are rev-vdW-DF2's. Its new cases are too few for a pass. Of 6 processes that grew the metal, it grew it in 3, but all of those are just old cases with one more dose. In 6 that grew an oxide or a nitride, it grew no metal, but nothing else either. For 7 precursors, its temperatures of decomposition were a mean 219 K from the published ones (42% of the absolute temperature; +162 K with its sign), or 120 K (23%; +40 K) if their carbon can become graphite, against 85 K for guessing their median. Many of the published ones are only upper bounds, and one is disputed. On the old cases, which are no test of the changes, it grew the metal in 19 of the 24 that did (RPBE in 4, and rev-vdW-DF2 in 2 if every adsorbate crowds every other), and wrongly in 3 of the 11 that didn't. It was off by 78 K (16%; +58 K) in 18 lowest reported temperatures of growth, against 47 K for guessing, and by 267 K (50%; +255 K) in 8 of decomposition, or 126 K (24%; +37 K) with graphite, against 86 K. Temperatures outside 50 to 650 °C count as those ends, and without graphite 9 of the 15 precursors didn't decompose below 650 °C. Most of the processes that grew the metal burn the ligands of Ru, Rh or Ir, and none confirms the model's growth from a chloride, or of a silicide or an aluminide. The model also missed our pass mark on published processes for Co, Cu, Ni, Pt, W and four nitrides, with no silicide or aluminide among them. They were listed beforehand, but the model was then changed after runs on closely related cycles, and a few weren't calculated. In rev-vdW-DF2 it grew the metal in 13 of 15 that did (7 if every adsorbate crowds every other, and 4 in RPBE), though two of those were only a Cu precursor's own decomposition. The count stayed at 13 until more of nitrogen's steps were added, which made it 14, but that came after these results had been seen, so the gain is no test. It grew the metal in just 2 of 12 more that had been set aside as poorer tests. It grew a conducting nitride in 2 of 10 that did, and only from 450 °C. Of 28 that gave an oxide, another nitride or nothing, it wrongly grew the conductor in 11 (4 with that crowding), and nothing in 14. With O₂ or O₃ as the only co-reactant, all 12 processes of Co, Cu, Ni and W really gave oxides, but it gave the metal in 7. It was off by a mean 122 K (23% of the absolute temperature; +89 K with its sign) in 11 lowest reported temperatures of growth, most of all on the nitrides, against 79 K for guessing their median. In 11 temperatures of decomposition, many only bounds and none on Cu or Ni, it was off by 264 K (51%; +264 K), or 135 K (26%; +84 K) with graphite, against 66 K. Those figures count as 650 °C the 2 that didn't grow below that, and the 7 that didn't decompose (1 with graphite)."], "members": [{"member": "Rh(C2H4)2(acac)", "note": "No temperature can be given in RPBE. In the model all sites are alike, and each fragment and top has the best place that was found, so on this face every site can act as the step's edge, and the terraces have no paths of their own. The precursor's carbon has no sink in the model's main runs, so any that stays shuts the face, and limits the growth by assumption. A lack of deposition by the precursor alone, or a window's upper end, is therefore no sign that it's stable. In the other limit, if its carbon can also become graphite with no barrier, which may be too easy, the precursor alone first goes on depositing at 150 °C in rev-vdW-DF2. Only bare C atoms and chains become graphite, so any other fragments can jam the face, and delay that by over 100 K. Near or below the simulated amounts of C*, DFT's layers rebuild the face or react, so their saturation is unsure, and a real face may go on reacting.", "rev-vdW-DF2": 423.0, "r²SCAN+rVV10": 448.0, "optB88-vdW": 423.0}, {"member": "Rh(C2H4)2Cp", "note": "With shared crowding, 473 K. In the model all sites are alike, and each fragment and top has the best place that was found, so on this face every site can act as the step's edge, and the terraces have no paths of their own. As the precursor lands, a ligand already lets go of much of its hold on the metal, so its binding includes that, and its first barriers aren't those of the whole molecule. Whether a search finds such a form is partly chance, and can make similar precursors' binding differ by over 2 eV. The precursor's carbon has no sink in the model's main runs, so any that stays shuts the face, and limits the growth by assumption. A lack of deposition by the precursor alone, or a window's upper end, is therefore no sign that it's stable. In the other limit, if its carbon can also become graphite with no barrier, which may be too easy, the precursor alone first goes on depositing at 325 °C in rev-vdW-DF2. Only bare C atoms and chains become graphite, so any other fragments can jam the face, and delay that by over 100 K.", "rev-vdW-DF2": 598.0, "r²SCAN+rVV10": 648.0, "optB88-vdW": 623.0, "RPBE": 448.0}, {"member": "Rh(CH2CHCH2)(CO)2", "note": "In the model all sites are alike, and each fragment and top has the best place that was found, so on this face every site can act as the step's edge, and the terraces have no paths of their own. As the precursor lands, a ligand already lets go of much of its hold on the metal, so its binding includes that, and its first barriers aren't those of the whole molecule. Whether a search finds such a form is partly chance, and can make similar precursors' binding differ by over 2 eV. The precursor's carbon has no sink in the model's main runs, so any that stays shuts the face, and limits the growth by assumption. A lack of deposition by the precursor alone, or a window's upper end, is therefore no sign that it's stable. Only bare C atoms and chains become graphite, so any other fragments can jam the face, and delay that by over 100 K.", "rev-vdW-DF2": 473.0, "r²SCAN+rVV10": 473.0, "optB88-vdW": 498.0, "RPBE": 448.0}, {"member": "Rh(CH2CHCH2)3", "note": "In the model all sites are alike, and each fragment and top has the best place that was found, so on this face every site can act as the step's edge, and the terraces have no paths of their own. As the precursor lands, a ligand already lets go of much of its hold on the metal, so its binding includes that, and its first barriers aren't those of the whole molecule. Whether a search finds such a form is partly chance, and can make similar precursors' binding differ by over 2 eV. The precursor's carbon has no sink in the model's main runs, so any that stays shuts the face, and limits the growth by assumption. A lack of deposition by the precursor alone, or a window's upper end, is therefore no sign that it's stable. In the other limit, if its carbon can also become graphite with no barrier, which may be too easy, the precursor alone first goes on depositing at 225 °C in rev-vdW-DF2. Only bare C atoms and chains become graphite, so any other fragments can jam the face, and delay that by over 100 K.", "rev-vdW-DF2": 498.0, "r²SCAN+rVV10": 498.0, "optB88-vdW": 523.0, "RPBE": 473.0}, {"member": "Rh(CH2CHCHCH2)Cp", "note": "With shared crowding, 473 K. In the model all sites are alike, and each fragment and top has the best place that was found, so on this face every site can act as the step's edge, and the terraces have no paths of their own. As the precursor lands, a ligand already lets go of much of its hold on the metal, so its binding includes that, and its first barriers aren't those of the whole molecule. Whether a search finds such a form is partly chance, and can make similar precursors' binding differ by over 2 eV. The precursor's carbon has no sink in the model's main runs, so any that stays shuts the face, and limits the growth by assumption. A lack of deposition by the precursor alone, or a window's upper end, is therefore no sign that it's stable. In the other limit, if its carbon can also become graphite with no barrier, which may be too easy, the precursor alone first goes on depositing at 325 °C in rev-vdW-DF2. Only bare C atoms and chains become graphite, so any other fragments can jam the face, and delay that by over 100 K.", "rev-vdW-DF2": 598.0, "r²SCAN+rVV10": 648.0, "optB88-vdW": 623.0, "RPBE": 523.0}, {"member": "Rh(EtCp)(chd)", "note": "Perhaps lower in RPBE. At 450 to 650 °C in RPBE the deposit rises in step with the precursor's dose, though the precursor alone deposits almost nothing. That run has only the shared steps, and may crowd the precursor's own O, N or Si differently, so either result may be false. In the model all sites are alike, and each fragment and top has the best place that was found, so on this face every site can act as the step's edge, and the terraces have no paths of their own. As the precursor lands, a ligand already lets go of much of its hold on the metal, so its binding includes that, and its first barriers aren't those of the whole molecule. Whether a search finds such a form is partly chance, and can make similar precursors' binding differ by over 2 eV. The precursor's carbon has no sink in the model's main runs, so any that stays shuts the face, and limits the growth by assumption. A lack of deposition by the precursor alone, or a window's upper end, is therefore no sign that it's stable. In the other limit, if its carbon can also become graphite with no barrier, which may be too easy, the precursor alone first goes on depositing at 275 °C in rev-vdW-DF2. Only bare C atoms and chains become graphite, so any other fragments can jam the face, and delay that by over 100 K.", "rev-vdW-DF2": 548.0, "r²SCAN+rVV10": 573.0, "optB88-vdW": 548.0, "RPBE": 323.0}, {"member": "Rh(EtCp)(cod)", "note": "No temperature can be given in RPBE. In the model all sites are alike, and each fragment and top has the best place that was found, so on this face every site can act as the step's edge, and the terraces have no paths of their own. As the precursor lands, a ligand already lets go of much of its hold on the metal, so its binding includes that, and its first barriers aren't those of the whole molecule. Whether a search finds such a form is partly chance, and can make similar precursors' binding differ by over 2 eV. The precursor's carbon has no sink in the model's main runs, so any that stays shuts the face, and limits the growth by assumption. A lack of deposition by the precursor alone, or a window's upper end, is therefore no sign that it's stable. In the other limit, if its carbon can also become graphite with no barrier, which may be too easy, the precursor alone first goes on depositing at 275 °C in rev-vdW-DF2. Only bare C atoms and chains become graphite, so any other fragments can jam the face, and delay that by over 100 K.", "rev-vdW-DF2": 548.0, "r²SCAN+rVV10": 573.0, "optB88-vdW": 548.0}, {"member": "Rh(MeCp)(chd)", "note": "No temperature can be given in RPBE. Perhaps lower in optB88-vdW. With shared crowding, 323 K. In the model all sites are alike, and each fragment and top has the best place that was found, so on this face every site can act as the step's edge, and the terraces have no paths of their own. As the precursor lands, a ligand already lets go of much of its hold on the metal, so its binding includes that, and its first barriers aren't those of the whole molecule. Whether a search finds such a form is partly chance, and can make similar precursors' binding differ by over 2 eV. The precursor's carbon has no sink in the model's main runs, so any that stays shuts the face, and limits the growth by assumption. A lack of deposition by the precursor alone, or a window's upper end, is therefore no sign that it's stable. In the other limit, if its carbon can also become graphite with no barrier, which may be too easy, the precursor alone first goes on depositing at 100 °C in rev-vdW-DF2. Only bare C atoms and chains become graphite, so any other fragments can jam the face, and delay that by over 100 K.", "rev-vdW-DF2": 373.0, "r²SCAN+rVV10": 548.0, "optB88-vdW": 323.0}, {"member": "Rh(acac)(CO)2", "note": "In the model all sites are alike, and each fragment and top has the best place that was found, so on this face every site can act as the step's edge, and the terraces have no paths of their own. As the precursor lands, a ligand already lets go of much of its hold on the metal, so its binding includes that, and its first barriers aren't those of the whole molecule. Whether a search finds such a form is partly chance, and can make similar precursors' binding differ by over 2 eV. The precursor's carbon has no sink in the model's main runs, so any that stays shuts the face, and limits the growth by assumption. A lack of deposition by the precursor alone, or a window's upper end, is therefore no sign that it's stable. In the other limit, if its carbon can also become graphite with no barrier, which may be too easy, the precursor alone first goes on depositing at 125 °C in rev-vdW-DF2. Only bare C atoms and chains become graphite, so any other fragments can jam the face, and delay that by over 100 K. Near or below the simulated amounts of C*, DFT's layers rebuild the face or react, so their saturation is unsure, and a real face may go on reacting.", "rev-vdW-DF2": 398.0, "r²SCAN+rVV10": 423.0, "optB88-vdW": 423.0, "RPBE": 398.0}, {"member": "Rh(acac)(cod)", "note": "No temperature can be given in RPBE. In the model all sites are alike, and each fragment and top has the best place that was found, so on this face every site can act as the step's edge, and the terraces have no paths of their own. As the precursor lands, a ligand already lets go of much of its hold on the metal, so its binding includes that, and its first barriers aren't those of the whole molecule. Whether a search finds such a form is partly chance, and can make similar precursors' binding differ by over 2 eV. The precursor's carbon has no sink in the model's main runs, so any that stays shuts the face, and limits the growth by assumption. A lack of deposition by the precursor alone, or a window's upper end, is therefore no sign that it's stable. In the other limit, if its carbon can also become graphite with no barrier, which may be too easy, the precursor alone first goes on depositing at 275 °C in rev-vdW-DF2. Only bare C atoms and chains become graphite, so any other fragments can jam the face, and delay that by over 100 K.", "rev-vdW-DF2": 548.0, "r²SCAN+rVV10": 623.0, "optB88-vdW": 523.0}, {"member": "Rh(acac)3", "note": "No temperature can be given in RPBE. In the model all sites are alike, and each fragment and top has the best place that was found, so on this face every site can act as the step's edge, and the terraces have no paths of their own. The precursor's carbon has no sink in the model's main runs, so any that stays shuts the face, and limits the growth by assumption. A lack of deposition by the precursor alone, or a window's upper end, is therefore no sign that it's stable. Only bare C atoms and chains become graphite, so any other fragments can jam the face, and delay that by over 100 K. Near or below the simulated amounts of C*, DFT's layers rebuild the face or react, so their saturation is unsure, and a real face may go on reacting.", "rev-vdW-DF2": 473.0, "r²SCAN+rVV10": 523.0, "optB88-vdW": 473.0}, {"member": "Rh(cod)Cp", "note": "No temperature can be given in RPBE. With shared crowding, 598 K. In the model all sites are alike, and each fragment and top has the best place that was found, so on this face every site can act as the step's edge, and the terraces have no paths of their own. As the precursor lands, a ligand already lets go of much of its hold on the metal, so its binding includes that, and its first barriers aren't those of the whole molecule. Whether a search finds such a form is partly chance, and can make similar precursors' binding differ by over 2 eV. The precursor's carbon has no sink in the model's main runs, so any that stays shuts the face, and limits the growth by assumption. A lack of deposition by the precursor alone, or a window's upper end, is therefore no sign that it's stable. In the other limit, if its carbon can also become graphite with no barrier, which may be too easy, the precursor alone first goes on depositing at 300 °C in rev-vdW-DF2. Only bare C atoms and chains become graphite, so any other fragments can jam the face, and delay that by over 100 K.", "rev-vdW-DF2": 573.0, "r²SCAN+rVV10": 623.0, "optB88-vdW": 598.0}, {"member": "Rh(hfac)(CO)2", "note": "No temperature can be given in rev-vdW-DF2, optB88-vdW and RPBE. In the model all sites are alike, and each fragment and top has the best place that was found, so on this face every site can act as the step's edge, and the terraces have no paths of their own. As the precursor lands, a ligand already lets go of much of its hold on the metal, so its binding includes that, and its first barriers aren't those of the whole molecule. Whether a search finds such a form is partly chance, and can make similar precursors' binding differ by over 2 eV. The precursor's carbon has no sink in the model's main runs, so any that stays shuts the face, and limits the growth by assumption. A lack of deposition by the precursor alone, or a window's upper end, is therefore no sign that it's stable. In the other limit, if its carbon can also become graphite with no barrier, which may be too easy, the precursor alone still stops up to 650 °C in rev-vdW-DF2. Other residues, or fragments that don't reach bare C, can still shut the face, so that is no sign of stability either.", "r²SCAN+rVV10": 923.0}, {"member": "RhCp(CO)2", "note": "With shared crowding, 498 K. In the model all sites are alike, and each fragment and top has the best place that was found, so on this face every site can act as the step's edge, and the terraces have no paths of their own. As the precursor lands, a ligand already lets go of much of its hold on the metal, so its binding includes that, and its first barriers aren't those of the whole molecule. Whether a search finds such a form is partly chance, and can make similar precursors' binding differ by over 2 eV. The precursor's carbon has no sink in the model's main runs, so any that stays shuts the face, and limits the growth by assumption. A lack of deposition by the precursor alone, or a window's upper end, is therefore no sign that it's stable. In the other limit, if its carbon can also become graphite with no barrier, which may be too easy, the precursor alone first goes on depositing at 350 °C in rev-vdW-DF2. Only bare C atoms and chains become graphite, so any other fragments can jam the face, and delay that by over 100 K.", "rev-vdW-DF2": 623.0, "r²SCAN+rVV10": 673.0, "optB88-vdW": 623.0, "RPBE": 573.0}, {"member": "[RhCl(CO)2]2", "note": "In the model all sites are alike, and each fragment and top has the best place that was found, so on this face every site can act as the step's edge, and the terraces have no paths of their own. The precursor's carbon has no sink in the model's main runs, so any that stays shuts the face, and limits the growth by assumption. A lack of deposition by the precursor alone, or a window's upper end, is therefore no sign that it's stable. Only bare C atoms and chains become graphite, so any other fragments can jam the face, and delay that by over 100 K. RhCl3 (which is assumed to be as volatile as RhI3) leaves as fast as its vapour pressure in the model allows at 475 to 575 °C in rev-vdW-DF2; 550 to 650 °C in r²SCAN+rVV10; 525 to 650 °C in optB88-vdW. That rate is an upper bound, and the pressure can be several powers of ten off, so any etching, onset or end of growth there is unsure.", "rev-vdW-DF2": 448.0, "r²SCAN+rVV10": 498.0, "optB88-vdW": 473.0, "RPBE": 423.0}], "agreement": {"margin": 25.0, "all methods but RPBE": {"on_each_member's_sign": {"agree": 14, "disagree": 0}, "on_each_pair's_order": {"agree": 56, "disagree": 5, "too_close_to_tell": 30}}, "all methods": {"on_each_member's_sign": {"agree": 14, "disagree": 0}, "on_each_pair's_order": {"agree": 49, "disagree": 9, "too_close_to_tell": 33}}, "rev-vdW-DF2 against r²SCAN+rVV10": {"on_each_member's_sign": {"agree": 14, "disagree": 0}, "on_each_pair's_order": {"agree": 61, "disagree": 4, "too_close_to_tell": 26}, "mean_difference": -46.4, "mean_absolute_difference_as_percent_of_the_mean_size": 8.4, "mean_absolute_difference_in_changes_between_members_as_percent_of_their_mean_size": 42.5}, "optB88-vdW against r²SCAN+rVV10": {"on_each_member's_sign": {"agree": 14, "disagree": 0}, "on_each_pair's_order": {"agree": 59, "disagree": 5, "too_close_to_tell": 27}, "mean_difference": -39.3, "mean_absolute_difference_as_percent_of_the_mean_size": 8.4, "mean_absolute_difference_in_changes_between_members_as_percent_of_their_mean_size": 60.3}, "RPBE against r²SCAN+rVV10": {"on_each_member's_sign": {"agree": 8, "disagree": 0}, "on_each_pair's_order": {"agree": 14, "disagree": 4, "too_close_to_tell": 10}, "mean_difference": -103.0, "mean_absolute_difference_as_percent_of_the_mean_size": 18.6, "mean_absolute_difference_in_changes_between_members_as_percent_of_their_mean_size": 88.1}}}, {"quantity": "the width of the film's window of self-limited growth up to 400 °C, in K (25 for each temperature in it)", "methods_and_checks": ["Our own mean-field simulations of thermal ALD on one face of the film, every 25 °C from 50 to 650 °C, with rate constants from plane-wave DFT: rev-vdW-DF2's structures and vibrations, and each functional's single points. Doses are 10 Pa of the precursor for 2 s and 100 Pa of each co-reactant for 10 s. optB88-vdW is close kin to rev-vdW-DF2, and RPBE has no dispersion, which can give a molecule a false barrier to landing. The model has only the film's own surface and buries free carbon only where a quantity says so, so it can miss the decomposition that ends a real window. It assumes that by-products never return, so that an uphill cycle can run, that a dose of Si or B limits itself, and that just one layer of a compound film can react in a cycle, and mixes freely. It also assumes that H and a co-reactant's own species don't crowd the precursor's, though in DFT's layers they do. Many windows rest on that, so a note gives rev-vdW-DF2's value with shared crowding where it differs. Each cycle has its own list of steps, whose choice can change a carbon-bearing precursor's growth hundreds of times, and decide whether there is any. A full layer can jam, since a step's products need their whole size in it, which can give a false lack of growth. Growth counts as the film's where it's near its composition, the precursor doesn't go on depositing with its residues, and no one foreign solid stays favoured, with over one atom a nm² of its foreign elements on the face, through all the doses (in unlimited growth, the precursor's) of the last cycle, or of most of the last ones where they swing. One usually is after some dose, so a real film may be impure. Growth doesn't count as self-limited where a longer dose of the precursor, or of a co-reactant with Al or Zn, was found to raise the deposit steeply, to several layers. All four functionals put every checked deposition from a halide, a carbonyl or RuO4 too far uphill, by about half of its enthalpy's mean size, so a lack of growth, or etching, may be false even where they agree. This model missed our pass mark against published processes (70% of each outcome right, and temperatures within 50 K, better than guessing their median and 75% in order). So did an earlier version, whose cases guided its changes. It ran at its own doses, on flat faces, and is fitted to no case, but wasn't built blind to any. Growth counted, self-limited or not, at any temperature that the paper tried, unless one foreign solid stayed favoured. The figures are rev-vdW-DF2's. Its new cases are too few for a pass. Of 6 processes that grew the metal, it grew it in 3, but all of those are just old cases with one more dose. In 6 that grew an oxide or a nitride, it grew no metal, but nothing else either. For 7 precursors, its temperatures of decomposition were a mean 219 K from the published ones (42% of the absolute temperature; +162 K with its sign), or 120 K (23%; +40 K) if their carbon can become graphite, against 85 K for guessing their median. Many of the published ones are only upper bounds, and one is disputed. On the old cases, which are no test of the changes, it grew the metal in 19 of the 24 that did (RPBE in 4, and rev-vdW-DF2 in 2 if every adsorbate crowds every other), and wrongly in 3 of the 11 that didn't. It was off by 78 K (16%; +58 K) in 18 lowest reported temperatures of growth, against 47 K for guessing, and by 267 K (50%; +255 K) in 8 of decomposition, or 126 K (24%; +37 K) with graphite, against 86 K. Temperatures outside 50 to 650 °C count as those ends, and without graphite 9 of the 15 precursors didn't decompose below 650 °C. Most of the processes that grew the metal burn the ligands of Ru, Rh or Ir, and none confirms the model's growth from a chloride, or of a silicide or an aluminide. The model also missed our pass mark on published processes for Co, Cu, Ni, Pt, W and four nitrides, with no silicide or aluminide among them. They were listed beforehand, but the model was then changed after runs on closely related cycles, and a few weren't calculated. In rev-vdW-DF2 it grew the metal in 13 of 15 that did (7 if every adsorbate crowds every other, and 4 in RPBE), though two of those were only a Cu precursor's own decomposition. The count stayed at 13 until more of nitrogen's steps were added, which made it 14, but that came after these results had been seen, so the gain is no test. It grew the metal in just 2 of 12 more that had been set aside as poorer tests. It grew a conducting nitride in 2 of 10 that did, and only from 450 °C. Of 28 that gave an oxide, another nitride or nothing, it wrongly grew the conductor in 11 (4 with that crowding), and nothing in 14. With O₂ or O₃ as the only co-reactant, all 12 processes of Co, Cu, Ni and W really gave oxides, but it gave the metal in 7. It was off by a mean 122 K (23% of the absolute temperature; +89 K with its sign) in 11 lowest reported temperatures of growth, most of all on the nitrides, against 79 K for guessing their median. In 11 temperatures of decomposition, many only bounds and none on Cu or Ni, it was off by 264 K (51%; +264 K), or 135 K (26%; +84 K) with graphite, against 66 K. Those figures count as 650 °C the 2 that didn't grow below that, and the 7 that didn't decompose (1 with graphite)."], "members": [{"member": "Rh(C2H4)2(acac)", "note": "With shared crowding, 0 K. The precursor's own deposition leaves 0 K of rev-vdW-DF2's window if its carbon can also become graphite with no barrier. At 375 °C rev-vdW-DF2 favours solid C after Rh(C2H4)2(acac), by 0.83 eV an atom. The model keeps such atoms on top, for another dose to remove, so a real film may be less pure, or that solid. In the model all sites are alike, and each fragment and top has the best place that was found, so on this face every site can act as the step's edge, and the terraces have no paths of their own. The precursor's carbon has no sink in the model's main runs, so any that stays shuts the face, and limits the growth by assumption. A lack of deposition by the precursor alone, or a window's upper end, is therefore no sign that it's stable. In the other limit, if its carbon can also become graphite with no barrier, which may be too easy, the precursor alone first goes on depositing at 150 °C in rev-vdW-DF2. Only bare C atoms and chains become graphite, so any other fragments can jam the face, and delay that by over 100 K. Near or below the simulated amounts of C*, DFT's layers rebuild the face or react, so their saturation is unsure, and a real face may go on reacting.", "rev-vdW-DF2": 75.0, "r²SCAN+rVV10": 50.0, "optB88-vdW": 75.0, "RPBE": 0.0}, {"member": "Rh(C2H4)2Cp", "note": "With shared crowding, 0 K. The precursor's own deposition leaves 0 K of rev-vdW-DF2's window if its carbon can also become graphite with no barrier. At 375 °C rev-vdW-DF2 favours solid C after Rh(C2H4)2Cp, by 0.98 eV an atom. The model keeps such atoms on top, for another dose to remove, so a real film may be less pure, or that solid. In the model all sites are alike, and each fragment and top has the best place that was found, so on this face every site can act as the step's edge, and the terraces have no paths of their own. As the precursor lands, a ligand already lets go of much of its hold on the metal, so its binding includes that, and its first barriers aren't those of the whole molecule. Whether a search finds such a form is partly chance, and can make similar precursors' binding differ by over 2 eV. The precursor's carbon has no sink in the model's main runs, so any that stays shuts the face, and limits the growth by assumption. A lack of deposition by the precursor alone, or a window's upper end, is therefore no sign that it's stable. In the other limit, if its carbon can also become graphite with no barrier, which may be too easy, the precursor alone first goes on depositing at 325 °C in rev-vdW-DF2. Only bare C atoms and chains become graphite, so any other fragments can jam the face, and delay that by over 100 K. At 325 °C in optB88-vdW the cycles don't settle, but swing, and their mean is given. Such swings need the model's uniform layer, and may not be real.", "rev-vdW-DF2": 75.0, "r²SCAN+rVV10": 25.0, "optB88-vdW": 75.0, "RPBE": 125.0}, {"member": "Rh(CH2CHCH2)(CO)2", "note": "With shared crowding, 0 K. The precursor's own deposition leaves 0 K of rev-vdW-DF2's window if its carbon can also become graphite with no barrier. At 375 °C rev-vdW-DF2 favours solid C after Rh(CH2CHCH2)(CO)2, by 1.14 eV an atom. The model keeps such atoms on top, for another dose to remove, so a real film may be less pure, or that solid. In the model all sites are alike, and each fragment and top has the best place that was found, so on this face every site can act as the step's edge, and the terraces have no paths of their own. As the precursor lands, a ligand already lets go of much of its hold on the metal, so its binding includes that, and its first barriers aren't those of the whole molecule. Whether a search finds such a form is partly chance, and can make similar precursors' binding differ by over 2 eV. The precursor's carbon has no sink in the model's main runs, so any that stays shuts the face, and limits the growth by assumption. A lack of deposition by the precursor alone, or a window's upper end, is therefore no sign that it's stable. Only bare C atoms and chains become graphite, so any other fragments can jam the face, and delay that by over 100 K.", "rev-vdW-DF2": 75.0, "r²SCAN+rVV10": 25.0, "optB88-vdW": 0.0, "RPBE": 75.0}, {"member": "Rh(CH2CHCH2)3", "note": "With shared crowding, 0 K. The precursor's own deposition leaves 0 K of rev-vdW-DF2's window if its carbon can also become graphite with no barrier. At 375 °C rev-vdW-DF2 favours solid C after Rh(CH2CHCH2)3, by 1.08 eV an atom. The model keeps such atoms on top, for another dose to remove, so a real film may be less pure, or that solid. In the model all sites are alike, and each fragment and top has the best place that was found, so on this face every site can act as the step's edge, and the terraces have no paths of their own. As the precursor lands, a ligand already lets go of much of its hold on the metal, so its binding includes that, and its first barriers aren't those of the whole molecule. Whether a search finds such a form is partly chance, and can make similar precursors' binding differ by over 2 eV. The precursor's carbon has no sink in the model's main runs, so any that stays shuts the face, and limits the growth by assumption. A lack of deposition by the precursor alone, or a window's upper end, is therefore no sign that it's stable. In the other limit, if its carbon can also become graphite with no barrier, which may be too easy, the precursor alone first goes on depositing at 225 °C in rev-vdW-DF2. Only bare C atoms and chains become graphite, so any other fragments can jam the face, and delay that by over 100 K.", "rev-vdW-DF2": 75.0, "r²SCAN+rVV10": 25.0, "optB88-vdW": 75.0, "RPBE": 100.0}, {"member": "Rh(CH2CHCHCH2)Cp", "note": "With shared crowding, 0 K. The precursor's own deposition leaves 0 K of rev-vdW-DF2's window if its carbon can also become graphite with no barrier. At 375 °C rev-vdW-DF2 favours solid C after Rh(CH2CHCHCH2)Cp, by 1.08 eV an atom. The model keeps such atoms on top, for another dose to remove, so a real film may be less pure, or that solid. In the model all sites are alike, and each fragment and top has the best place that was found, so on this face every site can act as the step's edge, and the terraces have no paths of their own. As the precursor lands, a ligand already lets go of much of its hold on the metal, so its binding includes that, and its first barriers aren't those of the whole molecule. Whether a search finds such a form is partly chance, and can make similar precursors' binding differ by over 2 eV. The precursor's carbon has no sink in the model's main runs, so any that stays shuts the face, and limits the growth by assumption. A lack of deposition by the precursor alone, or a window's upper end, is therefore no sign that it's stable. In the other limit, if its carbon can also become graphite with no barrier, which may be too easy, the precursor alone first goes on depositing at 325 °C in rev-vdW-DF2. Only bare C atoms and chains become graphite, so any other fragments can jam the face, and delay that by over 100 K. At 350 °C in optB88-vdW; 325 °C in RPBE the cycles don't settle, but swing, and their mean is given. Such swings need the model's uniform layer, and may not be real.", "rev-vdW-DF2": 75.0, "r²SCAN+rVV10": 25.0, "optB88-vdW": 50.0, "RPBE": 100.0}, {"member": "Rh(EtCp)(chd)", "note": "With shared crowding, 0 K. The precursor's own deposition leaves 0 K of rev-vdW-DF2's window if its carbon can also become graphite with no barrier. At 400 °C rev-vdW-DF2 favours solid C after Rh(EtCp)(chd), by 0.70 eV an atom. The model keeps such atoms on top, for another dose to remove, so a real film may be less pure, or that solid. At 450 to 650 °C in RPBE the deposit rises in step with the precursor's dose, though the precursor alone deposits almost nothing. That run has only the shared steps, and may crowd the precursor's own O, N or Si differently, so either result may be false. In the model all sites are alike, and each fragment and top has the best place that was found, so on this face every site can act as the step's edge, and the terraces have no paths of their own. As the precursor lands, a ligand already lets go of much of its hold on the metal, so its binding includes that, and its first barriers aren't those of the whole molecule. Whether a search finds such a form is partly chance, and can make similar precursors' binding differ by over 2 eV. The precursor's carbon has no sink in the model's main runs, so any that stays shuts the face, and limits the growth by assumption. A lack of deposition by the precursor alone, or a window's upper end, is therefore no sign that it's stable. In the other limit, if its carbon can also become graphite with no barrier, which may be too easy, the precursor alone first goes on depositing at 275 °C in rev-vdW-DF2. Only bare C atoms and chains become graphite, so any other fragments can jam the face, and delay that by over 100 K. Only thresholds tell the two apart, so it may still rise in step with the dose. At 300 °C in rev-vdW-DF2; 375 °C in r²SCAN+rVV10 the cycles don't settle, but swing, and their mean is given. Such swings need the model's uniform layer, and may not be real.", "rev-vdW-DF2": 50.0, "r²SCAN+rVV10": 0.0, "optB88-vdW": 50.0, "RPBE": 0.0}, {"member": "Rh(EtCp)(cod)", "note": "With shared crowding, 0 K. The precursor's own deposition leaves 0 K of rev-vdW-DF2's window if its carbon can also become graphite with no barrier. At 400 °C rev-vdW-DF2 favours solid C after Rh(EtCp)(cod), by 0.73 eV an atom. The model keeps such atoms on top, for another dose to remove, so a real film may be less pure, or that solid. In the model all sites are alike, and each fragment and top has the best place that was found, so on this face every site can act as the step's edge, and the terraces have no paths of their own. As the precursor lands, a ligand already lets go of much of its hold on the metal, so its binding includes that, and its first barriers aren't those of the whole molecule. Whether a search finds such a form is partly chance, and can make similar precursors' binding differ by over 2 eV. The precursor's carbon has no sink in the model's main runs, so any that stays shuts the face, and limits the growth by assumption. A lack of deposition by the precursor alone, or a window's upper end, is therefore no sign that it's stable. In the other limit, if its carbon can also become graphite with no barrier, which may be too easy, the precursor alone first goes on depositing at 275 °C in rev-vdW-DF2. Only bare C atoms and chains become graphite, so any other fragments can jam the face, and delay that by over 100 K. At 350 °C in optB88-vdW the cycles don't settle, but swing, and their mean is given. Such swings need the model's uniform layer, and may not be real.", "rev-vdW-DF2": 50.0, "r²SCAN+rVV10": 25.0, "optB88-vdW": 75.0, "RPBE": 0.0}, {"member": "Rh(MeCp)(chd)", "note": "With shared crowding, 0 K. The precursor's own deposition leaves 0 K of rev-vdW-DF2's window if its carbon can also become graphite with no barrier. At 400 °C rev-vdW-DF2 favours solid C after Rh(MeCp)(chd), by 0.81 eV an atom. The model keeps such atoms on top, for another dose to remove, so a real film may be less pure, or that solid. In the model all sites are alike, and each fragment and top has the best place that was found, so on this face every site can act as the step's edge, and the terraces have no paths of their own. As the precursor lands, a ligand already lets go of much of its hold on the metal, so its binding includes that, and its first barriers aren't those of the whole molecule. Whether a search finds such a form is partly chance, and can make similar precursors' binding differ by over 2 eV. The precursor's carbon has no sink in the model's main runs, so any that stays shuts the face, and limits the growth by assumption. A lack of deposition by the precursor alone, or a window's upper end, is therefore no sign that it's stable. In the other limit, if its carbon can also become graphite with no barrier, which may be too easy, the precursor alone first goes on depositing at 100 °C in rev-vdW-DF2. Only bare C atoms and chains become graphite, so any other fragments can jam the face, and delay that by over 100 K. Only thresholds tell the two apart, so it may still rise in step with the dose.", "rev-vdW-DF2": 50.0, "r²SCAN+rVV10": 25.0, "optB88-vdW": 0.0, "RPBE": 0.0}, {"member": "Rh(acac)(CO)2", "note": "With shared crowding, 0 K. The precursor's own deposition leaves 0 K of rev-vdW-DF2's window if its carbon can also become graphite with no barrier. At 375 °C rev-vdW-DF2 favours solid C after Rh(acac)(CO)2, by 0.97 eV an atom. The model keeps such atoms on top, for another dose to remove, so a real film may be less pure, or that solid. In the model all sites are alike, and each fragment and top has the best place that was found, so on this face every site can act as the step's edge, and the terraces have no paths of their own. As the precursor lands, a ligand already lets go of much of its hold on the metal, so its binding includes that, and its first barriers aren't those of the whole molecule. Whether a search finds such a form is partly chance, and can make similar precursors' binding differ by over 2 eV. The precursor's carbon has no sink in the model's main runs, so any that stays shuts the face, and limits the growth by assumption. A lack of deposition by the precursor alone, or a window's upper end, is therefore no sign that it's stable. In the other limit, if its carbon can also become graphite with no barrier, which may be too easy, the precursor alone first goes on depositing at 125 °C in rev-vdW-DF2. Only bare C atoms and chains become graphite, so any other fragments can jam the face, and delay that by over 100 K. Near or below the simulated amounts of C*, DFT's layers rebuild the face or react, so their saturation is unsure, and a real face may go on reacting.", "rev-vdW-DF2": 75.0, "r²SCAN+rVV10": 50.0, "optB88-vdW": 75.0, "RPBE": 100.0}, {"member": "Rh(acac)(cod)", "note": "With shared crowding, 0 K. The precursor's own deposition leaves 0 K of rev-vdW-DF2's window if its carbon can also become graphite with no barrier. At 375 °C rev-vdW-DF2 favours solid C after Rh(acac)(cod), by 0.79 eV an atom. The model keeps such atoms on top, for another dose to remove, so a real film may be less pure, or that solid. In the model all sites are alike, and each fragment and top has the best place that was found, so on this face every site can act as the step's edge, and the terraces have no paths of their own. As the precursor lands, a ligand already lets go of much of its hold on the metal, so its binding includes that, and its first barriers aren't those of the whole molecule. Whether a search finds such a form is partly chance, and can make similar precursors' binding differ by over 2 eV. The precursor's carbon has no sink in the model's main runs, so any that stays shuts the face, and limits the growth by assumption. A lack of deposition by the precursor alone, or a window's upper end, is therefore no sign that it's stable. In the other limit, if its carbon can also become graphite with no barrier, which may be too easy, the precursor alone first goes on depositing at 275 °C in rev-vdW-DF2. Only bare C atoms and chains become graphite, so any other fragments can jam the face, and delay that by over 100 K. At 300 °C in rev-vdW-DF2; 325 to 350 °C in r²SCAN+rVV10; 300 to 325 °C in optB88-vdW the cycles don't settle, but swing, and their mean is given. Such swings need the model's uniform layer, and may not be real.", "rev-vdW-DF2": 75.0, "r²SCAN+rVV10": 25.0, "optB88-vdW": 50.0, "RPBE": 0.0}, {"member": "Rh(acac)3", "note": "With shared crowding, 50 K. The precursor's own deposition leaves 0 K of rev-vdW-DF2's window if its carbon can also become graphite with no barrier. At 375 °C rev-vdW-DF2 favours solid C after Rh(acac)3, by 0.66 eV an atom. The model keeps such atoms on top, for another dose to remove, so a real film may be less pure, or that solid. In the model all sites are alike, and each fragment and top has the best place that was found, so on this face every site can act as the step's edge, and the terraces have no paths of their own. The precursor's carbon has no sink in the model's main runs, so any that stays shuts the face, and limits the growth by assumption. A lack of deposition by the precursor alone, or a window's upper end, is therefore no sign that it's stable. Only bare C atoms and chains become graphite, so any other fragments can jam the face, and delay that by over 100 K. Near or below the simulated amounts of C*, DFT's layers rebuild the face or react, so their saturation is unsure, and a real face may go on reacting.", "rev-vdW-DF2": 75.0, "r²SCAN+rVV10": 50.0, "optB88-vdW": 75.0, "RPBE": 0.0}, {"member": "Rh(cod)Cp", "note": "With shared crowding, 0 K. The precursor's own deposition leaves 0 K of rev-vdW-DF2's window if its carbon can also become graphite with no barrier. At 400 °C rev-vdW-DF2 favours solid C after Rh(cod)Cp, by 1.06 eV an atom. The model keeps such atoms on top, for another dose to remove, so a real film may be less pure, or that solid. In the model all sites are alike, and each fragment and top has the best place that was found, so on this face every site can act as the step's edge, and the terraces have no paths of their own. As the precursor lands, a ligand already lets go of much of its hold on the metal, so its binding includes that, and its first barriers aren't those of the whole molecule. Whether a search finds such a form is partly chance, and can make similar precursors' binding differ by over 2 eV. The precursor's carbon has no sink in the model's main runs, so any that stays shuts the face, and limits the growth by assumption. A lack of deposition by the precursor alone, or a window's upper end, is therefore no sign that it's stable. In the other limit, if its carbon can also become graphite with no barrier, which may be too easy, the precursor alone first goes on depositing at 300 °C in rev-vdW-DF2. Only bare C atoms and chains become graphite, so any other fragments can jam the face, and delay that by over 100 K. At 325 to 350 °C in rev-vdW-DF2; 350 to 400 °C in r²SCAN+rVV10; 325 to 375 °C in optB88-vdW the cycles don't settle, but swing, and their mean is given. Such swings need the model's uniform layer, and may not be real.", "rev-vdW-DF2": 50.0, "r²SCAN+rVV10": 25.0, "optB88-vdW": 50.0, "RPBE": 0.0}, {"member": "Rh(hfac)(CO)2", "note": "With shared crowding, 50 K. At 375 °C rev-vdW-DF2 favours solid C after Rh(hfac)(CO)2, by 0.86 eV an atom. The model keeps such atoms on top, for another dose to remove, so a real film may be less pure, or that solid. In the model all sites are alike, and each fragment and top has the best place that was found, so on this face every site can act as the step's edge, and the terraces have no paths of their own. As the precursor lands, a ligand already lets go of much of its hold on the metal, so its binding includes that, and its first barriers aren't those of the whole molecule. Whether a search finds such a form is partly chance, and can make similar precursors' binding differ by over 2 eV. The precursor's carbon has no sink in the model's main runs, so any that stays shuts the face, and limits the growth by assumption. A lack of deposition by the precursor alone, or a window's upper end, is therefore no sign that it's stable. In the other limit, if its carbon can also become graphite with no barrier, which may be too easy, the precursor alone still stops up to 650 °C in rev-vdW-DF2. Other residues, or fragments that don't reach bare C, can still shut the face, so that is no sign of stability either. At 275 °C in optB88-vdW the cycles don't settle, but swing, and their mean is given. Such swings need the model's uniform layer, and may not be real.", "rev-vdW-DF2": 100.0, "r²SCAN+rVV10": 50.0, "optB88-vdW": 75.0}, {"member": "RhCp(CO)2", "note": "With shared crowding, 0 K. The precursor's own deposition leaves 0 K of rev-vdW-DF2's window if its carbon can also become graphite with no barrier. At 400 °C rev-vdW-DF2 favours solid C after RhCp(CO)2, by 1.15 eV an atom. The model keeps such atoms on top, for another dose to remove, so a real film may be less pure, or that solid. In the model all sites are alike, and each fragment and top has the best place that was found, so on this face every site can act as the step's edge, and the terraces have no paths of their own. As the precursor lands, a ligand already lets go of much of its hold on the metal, so its binding includes that, and its first barriers aren't those of the whole molecule. Whether a search finds such a form is partly chance, and can make similar precursors' binding differ by over 2 eV. The precursor's carbon has no sink in the model's main runs, so any that stays shuts the face, and limits the growth by assumption. A lack of deposition by the precursor alone, or a window's upper end, is therefore no sign that it's stable. In the other limit, if its carbon can also become graphite with no barrier, which may be too easy, the precursor alone first goes on depositing at 350 °C in rev-vdW-DF2. Only bare C atoms and chains become graphite, so any other fragments can jam the face, and delay that by over 100 K. At 325 °C in RPBE the cycles don't settle, but swing, and their mean is given. Such swings need the model's uniform layer, and may not be real.", "rev-vdW-DF2": 50.0, "r²SCAN+rVV10": 25.0, "optB88-vdW": 50.0, "RPBE": 75.0}, {"member": "[RhCl(CO)2]2", "note": "With shared crowding, 0 K. In the model all sites are alike, and each fragment and top has the best place that was found, so on this face every site can act as the step's edge, and the terraces have no paths of their own. The precursor's carbon has no sink in the model's main runs, so any that stays shuts the face, and limits the growth by assumption. A lack of deposition by the precursor alone, or a window's upper end, is therefore no sign that it's stable. Only bare C atoms and chains become graphite, so any other fragments can jam the face, and delay that by over 100 K. RhCl3 (which is assumed to be as volatile as RhI3) leaves as fast as its vapour pressure in the model allows at 475 to 575 °C in rev-vdW-DF2; 550 to 650 °C in r²SCAN+rVV10; 525 to 650 °C in optB88-vdW. That rate is an upper bound, and the pressure can be several powers of ten off, so any etching, onset or end of growth there is unsure.", "RPBE": 0.0}, {"member": "[RhCl(PF3)2]2", "note": "With shared crowding, 0 K. In the model all sites are alike, and each fragment and top has the best place that was found, so on this face every site can act as the step's edge, and the terraces have no paths of their own. RhCl3 (which is assumed to be as volatile as RhI3) leaves as fast as its vapour pressure in the model allows at 550 to 625 °C in r²SCAN+rVV10; 525 to 550 °C in optB88-vdW. That rate is an upper bound, and the pressure can be several powers of ten off, so any etching, onset or end of growth there is unsure.", "rev-vdW-DF2": 225.0, "r²SCAN+rVV10": 225.0, "optB88-vdW": 250.0}]}]}